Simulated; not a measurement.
{"series": "Thermal ALD on Ru(0001) with N2H4", "what_changes": "the metal's precursor", "about": "These values are gathered from the members' own records, and the series may have further members that aren't given here. A pair of members is compared in the methods that have both. The methods disagree on it if two put it in opposite orders, each by more than any stated margin, and it's otherwise too close to tell if one is within that margin. Signs are counted likewise. A percentage is null where the mean size is within the margin. Agreement between methods doesn't show that they're right.", "quantities": [{"quantity": "the lowest temperature at which the film grows, limited or not, in K", "methods_and_checks": ["Our own mean-field simulations of thermal ALD on one face of the film, every 25 °C from 50 to 650 °C, with rate constants from plane-wave DFT: rev-vdW-DF2's structures and vibrations, and each functional's single points. The model has only the film's own surface and buries free carbon only where a quantity says so, so it can miss the decomposition that ends a real window. It assumes that by-products never return, so that an uphill cycle can run, that a dose of Si or B limits itself, and that just one layer of a compound film can react in a cycle, and mixes freely. It also assumes that H and a co-reactant's own species don't crowd the precursor's, though in DFT's layers they do. Many windows rest on that, so a note gives rev-vdW-DF2's value with shared crowding where it differs. Each cycle has its own list of steps, whose choice can change a carbon-bearing precursor's growth hundreds of times, and decide whether there is any. A full layer can jam, since a step's products need their whole size in it, which can give a false lack of growth. Growth can be very sensitive to those sizes: making one residue 7% smaller cut one cycle's a hundredfold, and giving fragments that differ only in H their own sizes, in place of one, moved some onsets by over 200 K, in several functionals alike. Growth counts as the film's where it's near its composition, the precursor doesn't go on depositing with its residues, and no one foreign solid stays favoured, with over one atom a nm² of its foreign elements on the face, through all the doses (in unlimited growth, the precursor's) of the last cycle, or of most of the last ones where they swing. One usually is after some dose, so a real film may be impure. Growth doesn't count as self-limited where a longer dose of the precursor, or of a co-reactant with Al or Zn, was found to raise the deposit steeply, to several layers. All four functionals put every checked deposition from a halide, a carbonyl or RuO4 too far uphill, by about half of its enthalpy's mean size, so a lack of growth, or etching, may be false even where they agree. This model missed our pass mark against published processes (70% of each outcome right, and temperatures within 50 K, better than guessing their median and 75% in order). So did an earlier version, whose cases guided its changes. It ran at its own doses, on flat faces, and is fitted to no case, but wasn't built blind to any. Growth counted, self-limited or not, at any temperature that the paper tried, unless one foreign solid stayed favoured. The figures are rev-vdW-DF2's. Its new cases are too few for a pass. Of 6 processes that grew the metal, it grew it in 3, but all of those are just old cases with one more dose. In 6 that grew an oxide or a nitride, it grew no metal, but nothing else either. For 7 precursors, its temperatures of decomposition were a mean 219 K from the published ones (42% of the absolute temperature; +162 K with its sign), or 120 K (23%; +40 K) if their carbon can become graphite, against 85 K for guessing their median. Many of the published ones are only upper bounds, and one is disputed. On the old cases, which are no test of the changes, it grew the metal in 19 of the 24 that did (RPBE in 4, and rev-vdW-DF2 in 2 if every adsorbate crowds every other), and wrongly in 3 of the 11 that didn't. It was off by 78 K (16%; +58 K) in 18 lowest reported temperatures of growth, against 47 K for guessing, and by 267 K (50%; +255 K) in 8 of decomposition, or 126 K (24%; +37 K) with graphite, against 86 K. Temperatures outside 50 to 650 °C count as those ends, and without graphite 9 of the 15 precursors didn't decompose below 650 °C. Most of the processes that grew the metal burn the ligands of Ru, Rh or Ir, and none confirms the model's growth from a chloride, or of a silicide or an aluminide. The model also missed our pass mark on published processes for Co, Cu, Ni, Pt, W and four nitrides, with no silicide or aluminide among them. They were listed beforehand, but the model was then changed after runs on closely related cycles, and a few weren't calculated. In rev-vdW-DF2 it grew the metal in 13 of 15 that did (7 if every adsorbate crowds every other, and 4 in RPBE), though two of those were only a Cu precursor's own decomposition. The count stayed at 13 until more of nitrogen's steps were added, which made it 14, but that came after these results had been seen, so the gain is no test. It grew the metal in just 2 of 12 more that had been set aside as poorer tests. It grew a conducting nitride in 2 of 10 that did, and only from 450 °C. Of 28 that gave an oxide, another nitride or nothing, it wrongly grew the conductor in 11 (4 with that crowding), and nothing in 14. With O₂ or O₃ as the only co-reactant, all 12 processes of Co, Cu, Ni and W really gave oxides, but it gave the metal in 7. It was off by a mean 122 K (23% of the absolute temperature; +89 K with its sign) in 11 lowest reported temperatures of growth, most of all on the nitrides, against 79 K for guessing their median. In 11 temperatures of decomposition, many only bounds and none on Cu or Ni, it was off by 264 K (51%; +264 K), or 135 K (26%; +84 K) with graphite, against 66 K. Those figures count as 650 °C the 2 that didn't grow below that, and the 7 that didn't decompose (1 with graphite)."], "members": [{"member": "Ru(C2H5)Cp(CO)2", "note": "With shared crowding, 823 K. How much of it would form wasn't calculated. At 400 °C rev-vdW-DF2 favours solid C after Ru(C2H5)Cp(CO)2, by 0.97 eV an atom. The model keeps such atoms on top, for another dose to remove, so a real film may be less pure, or that solid. The precursor's carbon has no sink in the model's main runs, so any that stays shuts the face, and limits the growth by assumption. A lack of deposition by the precursor alone, or a window's upper end, is therefore no sign that it's stable. In the other limit, if its carbon can also become graphite with no barrier, which may be too easy, the precursor alone first goes on depositing at 375 °C in rev-vdW-DF2. At 350 °C in optB88-vdW the cycles don't settle, but swing, and their mean is given. Such swings need the model's uniform layer, and may not be real."}, {"member": "Ru(C6H6)(chd)", "note": "None up to 923 K in RPBE. Perhaps lower in r²SCAN+rVV10. With shared crowding, 798 K. How much of it would form wasn't calculated. At 375 °C rev-vdW-DF2 favours solid C after Ru(C6H6)(chd), by 0.66 eV an atom. The model keeps such atoms on top, for another dose to remove, so a real film may be less pure, or that solid. The precursor's carbon has no sink in the model's main runs, so any that stays shuts the face, and limits the growth by assumption. A lack of deposition by the precursor alone, or a window's upper end, is therefore no sign that it's stable. In the other limit, if its carbon can also become graphite with no barrier, which may be too easy, the precursor alone first goes on depositing at 50 °C in rev-vdW-DF2. Growth counts as self-limited at 300 to 650 °C in rev-vdW-DF2; 350 to 650 °C in r²SCAN+rVV10; 300 to 650 °C in optB88-vdW, though it's unlimited at a lower temperature. Only thresholds tell the two apart, so it may still rise in step with the dose. "}, {"member": "Ru(C6H6)(tmm)", "note": "None up to 923 K in RPBE. With shared crowding, 773 K. The cycles already deposit from 598 K in r²SCAN+rVV10 (solid C) and 573 K in optB88-vdW (solid C), and only the favouring of that solid keeps this from counting. How much of it would form wasn't calculated. At 375 °C rev-vdW-DF2 favours solid C after Ru(C6H6)(tmm), by 0.79 eV an atom. The model keeps such atoms on top, for another dose to remove, so a real film may be less pure, or that solid. The precursor's carbon has no sink in the model's main runs, so any that stays shuts the face, and limits the growth by assumption. A lack of deposition by the precursor alone, or a window's upper end, is therefore no sign that it's stable. In the other limit, if its carbon can also become graphite with no barrier, which may be too easy, the precursor alone first goes on depositing at 275 °C in rev-vdW-DF2.", "rev-vdW-DF2": 598.0, "optB88-vdW": 598.0}, {"member": "Ru(CH2CHCH2)2(cod)", "note": "None up to 923 K in RPBE. With shared crowding, 823 K. How much of it would form wasn't calculated. At 400 °C rev-vdW-DF2 favours solid C after Ru(CH2CHCH2)2(cod), by 0.83 eV an atom. The model keeps such atoms on top, for another dose to remove, so a real film may be less pure, or that solid. The precursor's carbon has no sink in the model's main runs, so any that stays shuts the face, and limits the growth by assumption. A lack of deposition by the precursor alone, or a window's upper end, is therefore no sign that it's stable. In the other limit, if its carbon can also become graphite with no barrier, which may be too easy, the precursor alone first goes on depositing at 350 °C in rev-vdW-DF2. At 325 °C in optB88-vdW the cycles don't settle, but swing, and their mean is given. Such swings need the model's uniform layer, and may not be real.", "r²SCAN+rVV10": 673.0}, {"member": "Ru(CH2CHCHCH2)(CO)3", "note": "With shared crowding, 773 K. How much of it would form wasn't calculated. At 400 °C rev-vdW-DF2 favours solid C after Ru(CH2CHCHCH2)(CO)3, by 1.02 eV an atom. The model keeps such atoms on top, for another dose to remove, so a real film may be less pure, or that solid. As the precursor lands, a ligand already lets go of much of its hold on the metal, so its binding includes that, and its first barriers aren't those of the whole molecule. Whether a search finds such a form is partly chance, and can make similar precursors' binding differ by over 2 eV. The precursor's carbon has no sink in the model's main runs, so any that stays shuts the face, and limits the growth by assumption. A lack of deposition by the precursor alone, or a window's upper end, is therefore no sign that it's stable. In the other limit, if its carbon can also become graphite with no barrier, which may be too easy, the precursor alone first goes on depositing at 250 °C in rev-vdW-DF2. At 350 °C in rev-vdW-DF2 the cycles don't settle, but swing, and their mean is given. Such swings need the model's uniform layer, and may not be real.", "r²SCAN+rVV10": 673.0, "RPBE": 673.0}, {"member": "Ru(CH2CHCHCH2)(PhEt)", "note": "With shared crowding, 823 K. How much of it would form wasn't calculated. At 375 °C rev-vdW-DF2 favours solid C after Ru(CH2CHCHCH2)(PhEt), by 0.87 eV an atom. The model keeps such atoms on top, for another dose to remove, so a real film may be less pure, or that solid. As the precursor lands, a ligand already lets go of much of its hold on the metal, so its binding includes that, and its first barriers aren't those of the whole molecule. Whether a search finds such a form is partly chance, and can make similar precursors' binding differ by over 2 eV. The precursor's carbon has no sink in the model's main runs, so any that stays shuts the face, and limits the growth by assumption. A lack of deposition by the precursor alone, or a window's upper end, is therefore no sign that it's stable. In the other limit, if its carbon can also become graphite with no barrier, which may be too easy, the precursor alone first goes on depositing at 200 °C in rev-vdW-DF2.", "r²SCAN+rVV10": 673.0, "optB88-vdW": 598.0, "RPBE": 598.0}, {"member": "Ru(CH3)Cp(CO)2", "note": "With shared crowding, 823 K. How much of it would form wasn't calculated. The precursor's carbon has no sink in the model's main runs, so any that stays shuts the face, and limits the growth by assumption. A lack of deposition by the precursor alone, or a window's upper end, is therefore no sign that it's stable. In the other limit, if its carbon can also become graphite with no barrier, which may be too easy, the precursor alone first goes on depositing at 400 °C in rev-vdW-DF2. At 375 to 425 °C in rev-vdW-DF2; 475 °C in r²SCAN+rVV10; 375 °C in optB88-vdW the cycles don't settle, but swing, and their mean is given. Such swings need the model's uniform layer, and may not be real.", "r²SCAN+rVV10": 748.0, "optB88-vdW": 673.0}, {"member": "Ru(CO)5", "note": "Perhaps lower in optB88-vdW and RPBE. With shared crowding, 398 K. The precursor's carbon has no sink in the model's main runs, so any that stays shuts the face, and limits the growth by assumption. A lack of deposition by the precursor alone, or a window's upper end, is therefore no sign that it's stable. In the other limit, if its carbon can also become graphite with no barrier, which may be too easy, the precursor alone first goes on depositing at 75 °C in rev-vdW-DF2.", "rev-vdW-DF2": 348.0}, {"member": "Ru(EtCp)(dmpd)", "note": "None up to 923 K in RPBE. With shared crowding, 823 K. At 425 °C rev-vdW-DF2 favours solid C after Ru(EtCp)(dmpd), by 0.79 eV an atom. The model keeps such atoms on top, for another dose to remove, so a real film may be less pure, or that solid. The precursor's carbon has no sink in the model's main runs, so any that stays shuts the face, and limits the growth by assumption. A lack of deposition by the precursor alone, or a window's upper end, is therefore no sign that it's stable. In the other limit, if its carbon can also become graphite with no barrier, which may be too easy, the precursor alone first goes on depositing at 250 °C in rev-vdW-DF2.", "r²SCAN+rVV10": 748.0}, {"member": "Ru(EtCp)2", "note": "None up to 923 K in RPBE. With shared crowding, 798 K. The cycles already deposit from 573 K in optB88-vdW (solid C), and only the favouring of that solid keeps this from counting. How much of it would form wasn't calculated. At 375 °C rev-vdW-DF2 favours solid C after Ru(EtCp)2, by 0.56 eV an atom. The model keeps such atoms on top, for another dose to remove, so a real film may be less pure, or that solid. The precursor's carbon has no sink in the model's main runs, so any that stays shuts the face, and limits the growth by assumption. A lack of deposition by the precursor alone, or a window's upper end, is therefore no sign that it's stable. In the other limit, if its carbon can also become graphite with no barrier, which may be too easy, the precursor alone first goes on depositing at 250 °C in rev-vdW-DF2.", "r²SCAN+rVV10": 673.0, "optB88-vdW": 598.0}, {"member": "Ru(Me-amd)2(CO)2", "note": "With shared crowding, 673 K. The cycles already deposit from 423 K in rev-vdW-DF2 (solid C), 448 K in r²SCAN+rVV10 (solid C) and 448 K in optB88-vdW (solid C), and only the favouring of that solid keeps this from counting. How much of it would form wasn't calculated. At 300 °C rev-vdW-DF2 favours solid C after Ru(Me-amd)2(CO)2, by 0.99 eV an atom. The model keeps such atoms on top, for another dose to remove, so a real film may be less pure, or that solid. As the precursor lands, a ligand already lets go of much of its hold on the metal, so its binding includes that, and its first barriers aren't those of the whole molecule. Whether a search finds such a form is partly chance, and can make similar precursors' binding differ by over 2 eV. The precursor's carbon has no sink in the model's main runs, so any that stays shuts the face, and limits the growth by assumption. A lack of deposition by the precursor alone, or a window's upper end, is therefore no sign that it's stable. In the other limit, if its carbon can also become graphite with no barrier, which may be too easy, the precursor alone first goes on depositing at 175 °C in rev-vdW-DF2.", "rev-vdW-DF2": 473.0, "r²SCAN+rVV10": 498.0, "optB88-vdW": 473.0, "RPBE": 598.0}, {"member": "Ru(MeCp)2", "note": "None up to 923 K in RPBE. With shared crowding, 798 K. How much of it would form wasn't calculated. At 400 °C rev-vdW-DF2 favours solid C after Ru(MeCp)2, by 0.77 eV an atom. The model keeps such atoms on top, for another dose to remove, so a real film may be less pure, or that solid. The precursor's carbon has no sink in the model's main runs, so any that stays shuts the face, and limits the growth by assumption. A lack of deposition by the precursor alone, or a window's upper end, is therefore no sign that it's stable. In the other limit, if its carbon can also become graphite with no barrier, which may be too easy, the precursor alone first goes on depositing at 375 °C in rev-vdW-DF2.", "rev-vdW-DF2": 673.0, "r²SCAN+rVV10": 723.0, "optB88-vdW": 673.0}, {"member": "Ru(PF3)5", "note": "None up to 923 K in rev-vdW-DF2, r²SCAN+rVV10, optB88-vdW and RPBE."}, {"member": "Ru(PhEt)(chd)", "note": "None up to 923 K in RPBE. With shared crowding, 823 K. How much of it would form wasn't calculated. At 400 °C rev-vdW-DF2 favours solid C after Ru(PhEt)(chd), by 0.76 eV an atom. The model keeps such atoms on top, for another dose to remove, so a real film may be less pure, or that solid. The precursor's carbon has no sink in the model's main runs, so any that stays shuts the face, and limits the growth by assumption. A lack of deposition by the precursor alone, or a window's upper end, is therefore no sign that it's stable. In the other limit, if its carbon can also become graphite with no barrier, which may be too easy, the precursor alone first goes on depositing at 225 °C in rev-vdW-DF2. At 375 °C in rev-vdW-DF2; 350 °C in optB88-vdW the cycles don't settle, but swing, and their mean is given. Such swings need the model's uniform layer, and may not be real.", "rev-vdW-DF2": 673.0, "r²SCAN+rVV10": 748.0}, {"member": "Ru(acac)2(CO)2", "note": "None up to 923 K in RPBE. With shared crowding, 723 K. The cycles already deposit from 523 K in rev-vdW-DF2 (solid C), 573 K in r²SCAN+rVV10 (solid C) and 523 K in optB88-vdW (solid C), and only the favouring of that solid keeps this from counting. How much of it would form wasn't calculated. At 350 °C rev-vdW-DF2 favours solid C after Ru(acac)2(CO)2, by 0.90 eV an atom. The model keeps such atoms on top, for another dose to remove, so a real film may be less pure, or that solid. The precursor's carbon has no sink in the model's main runs, so any that stays shuts the face, and limits the growth by assumption. A lack of deposition by the precursor alone, or a window's upper end, is therefore no sign that it's stable. In the other limit, if its carbon can also become graphite with no barrier, which may be too easy, the precursor alone first goes on depositing at 175 °C in rev-vdW-DF2.", "rev-vdW-DF2": 573.0, "optB88-vdW": 573.0}, {"member": "Ru(acac)3", "note": "None up to 923 K in RPBE. With shared crowding, 773 K. The cycles already deposit from 523 K in rev-vdW-DF2 (solid C), 573 K in r²SCAN+rVV10 (solid C) and 523 K in optB88-vdW (solid C), and only the favouring of that solid keeps this from counting. How much of it would form wasn't calculated. At 350 °C rev-vdW-DF2 favours solid C after Ru(acac)3, by 0.81 eV an atom. The model keeps such atoms on top, for another dose to remove, so a real film may be less pure, or that solid. The precursor's carbon has no sink in the model's main runs, so any that stays shuts the face, and limits the growth by assumption. A lack of deposition by the precursor alone, or a window's upper end, is therefore no sign that it's stable. In the other limit, if its carbon can also become graphite with no barrier, which may be too easy, the precursor alone first goes on depositing at 175 °C in rev-vdW-DF2.", "rev-vdW-DF2": 573.0, "optB88-vdW": 548.0}, {"member": "Ru(chd)(CO)3", "note": "None up to 923 K in rev-vdW-DF2 and r²SCAN+rVV10. With shared crowding, 573 K. How much of it would form wasn't calculated. The precursor's carbon has no sink in the model's main runs, so any that stays shuts the face, and limits the growth by assumption. A lack of deposition by the precursor alone, or a window's upper end, is therefore no sign that it's stable.", "optB88-vdW": 348.0}, {"member": "Ru(cod)(CO)3", "note": "With shared crowding, 823 K. How much of it would form wasn't calculated. At 400 °C rev-vdW-DF2 favours solid C after Ru(cod)(CO)3, by 1.04 eV an atom. The model keeps such atoms on top, for another dose to remove, so a real film may be less pure, or that solid. The precursor's carbon has no sink in the model's main runs, so any that stays shuts the face, and limits the growth by assumption. A lack of deposition by the precursor alone, or a window's upper end, is therefore no sign that it's stable. In the other limit, if its carbon can also become graphite with no barrier, which may be too easy, the precursor alone first goes on depositing at 325 °C in rev-vdW-DF2. At 375 °C in rev-vdW-DF2; 400 to 425 °C in r²SCAN+rVV10; 350 to 400 °C in optB88-vdW; 400 °C in RPBE the cycles don't settle, but swing, and their mean is given. Such swings need the model's uniform layer, and may not be real.", "optB88-vdW": 673.0}, {"member": "Ru(cymene)(chd)", "note": "None up to 923 K in RPBE. With shared crowding, 823 K. The cycles already deposit from 723 K in r²SCAN+rVV10 (solid C) and 598 K in optB88-vdW (solid C), and only the favouring of that solid keeps this from counting. How much of it would form wasn't calculated. At 400 °C rev-vdW-DF2 favours solid C after Ru(cymene)(chd), by 0.81 eV an atom. The model keeps such atoms on top, for another dose to remove, so a real film may be less pure, or that solid. The precursor's carbon has no sink in the model's main runs, so any that stays shuts the face, and limits the growth by assumption. A lack of deposition by the precursor alone, or a window's upper end, is therefore no sign that it's stable. In the other limit, if its carbon can also become graphite with no barrier, which may be too easy, the precursor alone first goes on depositing at 250 °C in rev-vdW-DF2. At 400 °C in r²SCAN+rVV10; 325 °C in optB88-vdW the cycles don't settle, but swing, and their mean is given. Such swings need the model's uniform layer, and may not be real.", "r²SCAN+rVV10": 748.0}, {"member": "Ru(cymene)(tmm)", "note": "None up to 923 K in RPBE. With shared crowding, 798 K. How much of it would form wasn't calculated. At 375 °C rev-vdW-DF2 favours solid C after Ru(cymene)(tmm), by 0.78 eV an atom. The model keeps such atoms on top, for another dose to remove, so a real film may be less pure, or that solid. The precursor's carbon has no sink in the model's main runs, so any that stays shuts the face, and limits the growth by assumption. A lack of deposition by the precursor alone, or a window's upper end, is therefore no sign that it's stable. In the other limit, if its carbon can also become graphite with no barrier, which may be too easy, the precursor alone first goes on depositing at 250 °C in rev-vdW-DF2.", "optB88-vdW": 598.0}, {"member": "Ru(dmbd)(CO)3", "note": "With shared crowding, 673 K. The cycles already deposit from 573 K in rev-vdW-DF2 (solid C), 598 K in r²SCAN+rVV10 (solid C), 548 K in optB88-vdW (solid C) and 573 K in RPBE (solid C), and only the favouring of that solid keeps this from counting. How much of it would form wasn't calculated. At 375 °C rev-vdW-DF2 favours solid C after Ru(dmbd)(CO)3, by 1.12 eV an atom. The model keeps such atoms on top, for another dose to remove, so a real film may be less pure, or that solid. The precursor's carbon has no sink in the model's main runs, so any that stays shuts the face, and limits the growth by assumption. A lack of deposition by the precursor alone, or a window's upper end, is therefore no sign that it's stable. In the other limit, if its carbon can also become graphite with no barrier, which may be too easy, the precursor alone first goes on depositing at 275 °C in rev-vdW-DF2. At 275 °C in RPBE the cycles don't settle, but swing, and their mean is given. Such swings need the model's uniform layer, and may not be real.", "rev-vdW-DF2": 598.0, "optB88-vdW": 573.0}, {"member": "Ru(dmpd)2", "note": "None up to 923 K in RPBE. With shared crowding, 673 K. The cycles already deposit from 548 K in rev-vdW-DF2 (solid C), 598 K in r²SCAN+rVV10 (solid C) and 548 K in optB88-vdW (solid C), and only the favouring of that solid keeps this from counting. How much of it would form wasn't calculated. At 375 °C rev-vdW-DF2 favours solid C after Ru(dmpd)2, by 1.04 eV an atom. The model keeps such atoms on top, for another dose to remove, so a real film may be less pure, or that solid. The precursor's carbon has no sink in the model's main runs, so any that stays shuts the face, and limits the growth by assumption. A lack of deposition by the precursor alone, or a window's upper end, is therefore no sign that it's stable. In the other limit, if its carbon can also become graphite with no barrier, which may be too easy, the precursor alone first goes on depositing at 200 °C in rev-vdW-DF2.", "rev-vdW-DF2": 598.0, "optB88-vdW": 573.0}, {"member": "Ru(hfac)2(CO)2", "note": "None up to 923 K in RPBE. With shared crowding, 798 K. The cycles already deposit from 523 K in rev-vdW-DF2 (solid C), 548 K in r²SCAN+rVV10 (solid C) and 523 K in optB88-vdW (solid C), and only the favouring of that solid keeps this from counting. How much of it would form wasn't calculated. At 350 °C rev-vdW-DF2 favours solid C after Ru(hfac)2(CO)2, by 0.33 eV an atom. The model keeps such atoms on top, for another dose to remove, so a real film may be less pure, or that solid. The precursor's carbon has no sink in the model's main runs, so any that stays shuts the face, and limits the growth by assumption. A lack of deposition by the precursor alone, or a window's upper end, is therefore no sign that it's stable. In the other limit, if its carbon can also become graphite with no barrier, which may be too easy, the precursor alone still stops up to 650 °C in rev-vdW-DF2. Other residues, or fragments that don't reach bare C, can still shut the face, so that is no sign of stability either.", "rev-vdW-DF2": 548.0, "r²SCAN+rVV10": 598.0, "optB88-vdW": 573.0}, {"member": "Ru(tmm)(CO)3", "note": "With shared crowding, none. The cycles already deposit from 573 K in rev-vdW-DF2 (solid C), 548 K in optB88-vdW (solid C) and 573 K in RPBE (solid C), and only the favouring of that solid keeps this from counting. How much of it would form wasn't calculated. At 350 °C rev-vdW-DF2 favours solid C after Ru(tmm)(CO)3, by 1.15 eV an atom. The model keeps such atoms on top, for another dose to remove, so a real film may be less pure, or that solid. The precursor's carbon has no sink in the model's main runs, so any that stays shuts the face, and limits the growth by assumption. A lack of deposition by the precursor alone, or a window's upper end, is therefore no sign that it's stable. In the other limit, if its carbon can also become graphite with no barrier, which may be too easy, the precursor alone first goes on depositing at 300 °C in rev-vdW-DF2.", "rev-vdW-DF2": 598.0, "optB88-vdW": 573.0}, {"member": "Ru3(CO)12", "note": "Perhaps lower in RPBE. With shared crowding, 498 K. The precursor's carbon has no sink in the model's main runs, so any that stays shuts the face, and limits the growth by assumption. A lack of deposition by the precursor alone, or a window's upper end, is therefore no sign that it's stable.", "rev-vdW-DF2": 348.0, "r²SCAN+rVV10": 398.0, "optB88-vdW": 348.0}, {"member": "RuCl4", "note": "Its outcome depends on steps whose tops weren't found. RuCl3 (which is assumed to be as volatile as RuI3) leaves as fast as its vapour pressure in the model allows at 400 to 575 °C in rev-vdW-DF2; 350 to 600 °C in r²SCAN+rVV10; 425 to 625 °C in optB88-vdW. That rate is an upper bound, and the pressure can be several powers of ten off, so any etching, onset or end of growth there is unsure. Each functional takes free RuCl4 at its own lowest spin, with 0 unpaired electrons in rev-vdW-DF2, but 4 in r²SCAN+rVV10. On the face they all began from rev-vdW-DF2's spin, so one that favours another may bind it too weakly, by up to several tenths of an eV.", "rev-vdW-DF2": 498.0, "r²SCAN+rVV10": 548.0, "optB88-vdW": 498.0}, {"member": "RuCp2", "note": "None up to 923 K in RPBE. With shared crowding, 823 K. How much of it would form wasn't calculated. The precursor's carbon has no sink in the model's main runs, so any that stays shuts the face, and limits the growth by assumption. A lack of deposition by the precursor alone, or a window's upper end, is therefore no sign that it's stable. In the other limit, if its carbon can also become graphite with no barrier, which may be too easy, the precursor alone first goes on depositing at 375 °C in rev-vdW-DF2. At 375 to 400 and 450 °C in rev-vdW-DF2; 500 °C in r²SCAN+rVV10; 350 to 400 °C in optB88-vdW the cycles don't settle, but swing, and their mean is given. Such swings need the model's uniform layer, and may not be real.", "rev-vdW-DF2": 723.0, "r²SCAN+rVV10": 773.0, "optB88-vdW": 673.0}, {"member": "RuF5", "note": "With shared crowding, 748 K. That rate is an upper bound, and the pressure can be several powers of ten off, so any etching, onset or end of growth there is unsure. Such swings need the model's uniform layer, and may not be real.", "rev-vdW-DF2": 423.0, "r²SCAN+rVV10": 473.0, "optB88-vdW": 423.0}, {"member": "RuH2(PF3)4", "note": "None up to 923 K in RPBE. Perhaps lower in rev-vdW-DF2, r²SCAN+rVV10 and optB88-vdW."}, {"member": "RuO4", "note": "None up to 923 K in RPBE. With shared crowding, 598 K. The cycles already deposit from 448 K in optB88-vdW (solid RuO2), and only the favouring of that solid keeps this from counting. How much of it would form wasn't calculated. At 275 °C rev-vdW-DF2 favours solid RuO2 after RuO4, by 0.18 eV an atom. The model keeps such atoms on top, for another dose to remove, so a real film may be less pure, or that solid. RuO3 leaves as fast as its vapour pressure in the model allows at 425 to 650 °C in rev-vdW-DF2; 625 to 650 °C in r²SCAN+rVV10; 450 to 650 °C in optB88-vdW. That rate is an upper bound, and the pressure can be several powers of ten off, so any etching, onset or end of growth there is unsure. Up to 400 °C the film is etched as RuO3 in only some functionals (375 to 400 °C in RPBE), so that may be their error. At 375 °C that gas's vapour pressure is about 1e-7 Pa in rev-vdW-DF2, 1e-12 Pa in r²SCAN+rVV10, 1e-7 Pa in optB88-vdW and 1e4 Pa in RPBE.", "rev-vdW-DF2": 423.0, "r²SCAN+rVV10": 473.0, "optB88-vdW": 473.0}, {"member": "RuOF4", "note": "None up to 923 K in RPBE. With shared crowding, 723 K. At 375 °C rev-vdW-DF2 favours solid RuO2 after RuOF4, by 0.37 eV an atom. The model keeps such atoms on top, for another dose to remove, so a real film may be less pure, or that solid. That rate is an upper bound, and the pressure can be several powers of ten off, so any etching, onset or end of growth there is unsure. At 200 °C in r²SCAN+rVV10 the cycles don't settle, but swing, and their mean is given. Such swings need the model's uniform layer, and may not be real. Up to 400 °C the film is etched as RuOF3 (which is assumed to be as volatile as MoOF3) in only some functionals (350 to 400 °C in RPBE), so that may be their error.", "r²SCAN+rVV10": 473.0, "optB88-vdW": 448.0}, {"member": "[RuCl2(CO)3]2", "note": "With shared crowding, 573 K. Its outcome depends on steps whose tops weren't found. The precursor's carbon has no sink in the model's main runs, so any that stays shuts the face, and limits the growth by assumption. A lack of deposition by the precursor alone, or a window's upper end, is therefore no sign that it's stable. In the other limit, if its carbon can also become graphite with no barrier, which may be too easy, the precursor alone first goes on depositing at 300 °C in rev-vdW-DF2. RuCl3 (which is assumed to be as volatile as RuI3) leaves as fast as its vapour pressure in the model allows at 425 to 475 °C in rev-vdW-DF2; 375 to 550 °C in r²SCAN+rVV10; 425 to 525 °C in optB88-vdW. That rate is an upper bound, and the pressure can be several powers of ten off, so any etching, onset or end of growth there is unsure.", "rev-vdW-DF2": 523.0, "r²SCAN+rVV10": 573.0, "optB88-vdW": 548.0, "RPBE": 598.0}]}, {"quantity": "the lowest temperature at which the precursor by itself goes on depositing its metal, or a carbide, nitride, oxide or phosphide of it, in K", "methods_and_checks": ["Our own mean-field simulations of thermal ALD on one face of the film, every 25 °C from 50 to 650 °C, with rate constants from plane-wave DFT: rev-vdW-DF2's structures and vibrations, and each functional's single points. The model has only the film's own surface and buries free carbon only where a quantity says so, so it can miss the decomposition that ends a real window. It assumes that by-products never return, so that an uphill cycle can run, that a dose of Si or B limits itself, and that just one layer of a compound film can react in a cycle, and mixes freely. It also assumes that H and a co-reactant's own species don't crowd the precursor's, though in DFT's layers they do. Many windows rest on that, so a note gives rev-vdW-DF2's value with shared crowding where it differs. Each cycle has its own list of steps, whose choice can change a carbon-bearing precursor's growth hundreds of times, and decide whether there is any. A full layer can jam, since a step's products need their whole size in it, which can give a false lack of growth. Growth can be very sensitive to those sizes: making one residue 7% smaller cut one cycle's a hundredfold, and giving fragments that differ only in H their own sizes, in place of one, moved some onsets by over 200 K, in several functionals alike. Growth counts as the film's where it's near its composition, the precursor doesn't go on depositing with its residues, and no one foreign solid stays favoured, with over one atom a nm² of its foreign elements on the face, through all the doses (in unlimited growth, the precursor's) of the last cycle, or of most of the last ones where they swing. One usually is after some dose, so a real film may be impure. Growth doesn't count as self-limited where a longer dose of the precursor, or of a co-reactant with Al or Zn, was found to raise the deposit steeply, to several layers. All four functionals put every checked deposition from a halide, a carbonyl or RuO4 too far uphill, by about half of its enthalpy's mean size, so a lack of growth, or etching, may be false even where they agree. This model missed our pass mark against published processes (70% of each outcome right, and temperatures within 50 K, better than guessing their median and 75% in order). So did an earlier version, whose cases guided its changes. It ran at its own doses, on flat faces, and is fitted to no case, but wasn't built blind to any. Growth counted, self-limited or not, at any temperature that the paper tried, unless one foreign solid stayed favoured. The figures are rev-vdW-DF2's. Its new cases are too few for a pass. Of 6 processes that grew the metal, it grew it in 3, but all of those are just old cases with one more dose. In 6 that grew an oxide or a nitride, it grew no metal, but nothing else either. For 7 precursors, its temperatures of decomposition were a mean 219 K from the published ones (42% of the absolute temperature; +162 K with its sign), or 120 K (23%; +40 K) if their carbon can become graphite, against 85 K for guessing their median. Many of the published ones are only upper bounds, and one is disputed. On the old cases, which are no test of the changes, it grew the metal in 19 of the 24 that did (RPBE in 4, and rev-vdW-DF2 in 2 if every adsorbate crowds every other), and wrongly in 3 of the 11 that didn't. It was off by 78 K (16%; +58 K) in 18 lowest reported temperatures of growth, against 47 K for guessing, and by 267 K (50%; +255 K) in 8 of decomposition, or 126 K (24%; +37 K) with graphite, against 86 K. Temperatures outside 50 to 650 °C count as those ends, and without graphite 9 of the 15 precursors didn't decompose below 650 °C. Most of the processes that grew the metal burn the ligands of Ru, Rh or Ir, and none confirms the model's growth from a chloride, or of a silicide or an aluminide. The model also missed our pass mark on published processes for Co, Cu, Ni, Pt, W and four nitrides, with no silicide or aluminide among them. They were listed beforehand, but the model was then changed after runs on closely related cycles, and a few weren't calculated. In rev-vdW-DF2 it grew the metal in 13 of 15 that did (7 if every adsorbate crowds every other, and 4 in RPBE), though two of those were only a Cu precursor's own decomposition. The count stayed at 13 until more of nitrogen's steps were added, which made it 14, but that came after these results had been seen, so the gain is no test. It grew the metal in just 2 of 12 more that had been set aside as poorer tests. It grew a conducting nitride in 2 of 10 that did, and only from 450 °C. Of 28 that gave an oxide, another nitride or nothing, it wrongly grew the conductor in 11 (4 with that crowding), and nothing in 14. With O₂ or O₃ as the only co-reactant, all 12 processes of Co, Cu, Ni and W really gave oxides, but it gave the metal in 7. It was off by a mean 122 K (23% of the absolute temperature; +89 K with its sign) in 11 lowest reported temperatures of growth, most of all on the nitrides, against 79 K for guessing their median. In 11 temperatures of decomposition, many only bounds and none on Cu or Ni, it was off by 264 K (51%; +264 K), or 135 K (26%; +84 K) with graphite, against 66 K. Those figures count as 650 °C the 2 that didn't grow below that, and the 7 that didn't decompose (1 with graphite)."], "members": [{"member": "Ru(C2H5)Cp(CO)2", "note": "No temperature can be given in rev-vdW-DF2, r²SCAN+rVV10, optB88-vdW and RPBE. The precursor's carbon has no sink in the model's main runs, so any that stays shuts the face, and limits the growth by assumption. A lack of deposition by the precursor alone, or a window's upper end, is therefore no sign that it's stable. In the other limit, if its carbon can also become graphite with no barrier, which may be too easy, the precursor alone first goes on depositing at 375 °C in rev-vdW-DF2."}, {"member": "Ru(C6H6)(chd)", "note": "No temperature can be given in RPBE. Perhaps lower in rev-vdW-DF2, r²SCAN+rVV10 and optB88-vdW. The precursor's carbon has no sink in the model's main runs, so any that stays shuts the face, and limits the growth by assumption. A lack of deposition by the precursor alone, or a window's upper end, is therefore no sign that it's stable. In the other limit, if its carbon can also become graphite with no barrier, which may be too easy, the precursor alone first goes on depositing at 50 °C in rev-vdW-DF2."}, {"member": "Ru(C6H6)(tmm)", "note": "No temperature can be given in rev-vdW-DF2, r²SCAN+rVV10, optB88-vdW and RPBE. The precursor's carbon has no sink in the model's main runs, so any that stays shuts the face, and limits the growth by assumption. A lack of deposition by the precursor alone, or a window's upper end, is therefore no sign that it's stable. In the other limit, if its carbon can also become graphite with no barrier, which may be too easy, the precursor alone first goes on depositing at 275 °C in rev-vdW-DF2."}, {"member": "Ru(CH2CHCH2)2(cod)", "note": "No temperature can be given in rev-vdW-DF2, r²SCAN+rVV10, optB88-vdW and RPBE. The precursor's carbon has no sink in the model's main runs, so any that stays shuts the face, and limits the growth by assumption. A lack of deposition by the precursor alone, or a window's upper end, is therefore no sign that it's stable. In the other limit, if its carbon can also become graphite with no barrier, which may be too easy, the precursor alone first goes on depositing at 350 °C in rev-vdW-DF2."}, {"member": "Ru(CH2CHCHCH2)(CO)3", "note": "No temperature can be given in r²SCAN+rVV10 and RPBE. With shared crowding, 873 K. As the precursor lands, a ligand already lets go of much of its hold on the metal, so its binding includes that, and its first barriers aren't those of the whole molecule. Whether a search finds such a form is partly chance, and can make similar precursors' binding differ by over 2 eV. The precursor's carbon has no sink in the model's main runs, so any that stays shuts the face, and limits the growth by assumption. A lack of deposition by the precursor alone, or a window's upper end, is therefore no sign that it's stable. In the other limit, if its carbon can also become graphite with no barrier, which may be too easy, the precursor alone first goes on depositing at 250 °C in rev-vdW-DF2.", "rev-vdW-DF2": 898.0, "optB88-vdW": 848.0}, {"member": "Ru(CH2CHCHCH2)(PhEt)", "note": "No temperature can be given in rev-vdW-DF2, r²SCAN+rVV10, optB88-vdW and RPBE. As the precursor lands, a ligand already lets go of much of its hold on the metal, so its binding includes that, and its first barriers aren't those of the whole molecule. Whether a search finds such a form is partly chance, and can make similar precursors' binding differ by over 2 eV. The precursor's carbon has no sink in the model's main runs, so any that stays shuts the face, and limits the growth by assumption. A lack of deposition by the precursor alone, or a window's upper end, is therefore no sign that it's stable. In the other limit, if its carbon can also become graphite with no barrier, which may be too easy, the precursor alone first goes on depositing at 200 °C in rev-vdW-DF2."}, {"member": "Ru(CH3)Cp(CO)2", "note": "No temperature can be given in rev-vdW-DF2, r²SCAN+rVV10, optB88-vdW and RPBE. The precursor's carbon has no sink in the model's main runs, so any that stays shuts the face, and limits the growth by assumption. A lack of deposition by the precursor alone, or a window's upper end, is therefore no sign that it's stable. In the other limit, if its carbon can also become graphite with no barrier, which may be too easy, the precursor alone first goes on depositing at 400 °C in rev-vdW-DF2."}, {"member": "Ru(CO)5", "note": "Perhaps lower in optB88-vdW and RPBE. The precursor's carbon has no sink in the model's main runs, so any that stays shuts the face, and limits the growth by assumption. A lack of deposition by the precursor alone, or a window's upper end, is therefore no sign that it's stable. In the other limit, if its carbon can also become graphite with no barrier, which may be too easy, the precursor alone first goes on depositing at 75 °C in rev-vdW-DF2.", "rev-vdW-DF2": 348.0, "r²SCAN+rVV10": 398.0}, {"member": "Ru(EtCp)(dmpd)", "note": "No temperature can be given in rev-vdW-DF2, r²SCAN+rVV10, optB88-vdW and RPBE. The precursor's carbon has no sink in the model's main runs, so any that stays shuts the face, and limits the growth by assumption. A lack of deposition by the precursor alone, or a window's upper end, is therefore no sign that it's stable. In the other limit, if its carbon can also become graphite with no barrier, which may be too easy, the precursor alone first goes on depositing at 250 °C in rev-vdW-DF2."}, {"member": "Ru(EtCp)2", "note": "No temperature can be given in rev-vdW-DF2, r²SCAN+rVV10, optB88-vdW and RPBE. The precursor's carbon has no sink in the model's main runs, so any that stays shuts the face, and limits the growth by assumption. A lack of deposition by the precursor alone, or a window's upper end, is therefore no sign that it's stable. In the other limit, if its carbon can also become graphite with no barrier, which may be too easy, the precursor alone first goes on depositing at 250 °C in rev-vdW-DF2."}, {"member": "Ru(Me-amd)2(CO)2", "note": "No temperature can be given in rev-vdW-DF2, r²SCAN+rVV10, optB88-vdW and RPBE. As the precursor lands, a ligand already lets go of much of its hold on the metal, so its binding includes that, and its first barriers aren't those of the whole molecule. Whether a search finds such a form is partly chance, and can make similar precursors' binding differ by over 2 eV. The precursor's carbon has no sink in the model's main runs, so any that stays shuts the face, and limits the growth by assumption. A lack of deposition by the precursor alone, or a window's upper end, is therefore no sign that it's stable. In the other limit, if its carbon can also become graphite with no barrier, which may be too easy, the precursor alone first goes on depositing at 175 °C in rev-vdW-DF2."}, {"member": "Ru(MeCp)2", "note": "No temperature can be given in rev-vdW-DF2, r²SCAN+rVV10, optB88-vdW and RPBE. The precursor's carbon has no sink in the model's main runs, so any that stays shuts the face, and limits the growth by assumption. A lack of deposition by the precursor alone, or a window's upper end, is therefore no sign that it's stable. In the other limit, if its carbon can also become graphite with no barrier, which may be too easy, the precursor alone first goes on depositing at 375 °C in rev-vdW-DF2."}, {"member": "Ru(PF3)5", "note": "None up to 923 K in rev-vdW-DF2 and RPBE.", "r²SCAN+rVV10": 748.0}, {"member": "Ru(PhEt)(chd)", "note": "No temperature can be given in rev-vdW-DF2, r²SCAN+rVV10 and RPBE. The precursor's carbon has no sink in the model's main runs, so any that stays shuts the face, and limits the growth by assumption. A lack of deposition by the precursor alone, or a window's upper end, is therefore no sign that it's stable. In the other limit, if its carbon can also become graphite with no barrier, which may be too easy, the precursor alone first goes on depositing at 225 °C in rev-vdW-DF2.", "optB88-vdW": 773.0}, {"member": "Ru(acac)2(CO)2", "note": "No temperature can be given in rev-vdW-DF2, r²SCAN+rVV10, optB88-vdW and RPBE. The precursor's carbon has no sink in the model's main runs, so any that stays shuts the face, and limits the growth by assumption. A lack of deposition by the precursor alone, or a window's upper end, is therefore no sign that it's stable. In the other limit, if its carbon can also become graphite with no barrier, which may be too easy, the precursor alone first goes on depositing at 175 °C in rev-vdW-DF2."}, {"member": "Ru(acac)3", "note": "No temperature can be given in rev-vdW-DF2, r²SCAN+rVV10, optB88-vdW and RPBE. The precursor's carbon has no sink in the model's main runs, so any that stays shuts the face, and limits the growth by assumption. A lack of deposition by the precursor alone, or a window's upper end, is therefore no sign that it's stable. In the other limit, if its carbon can also become graphite with no barrier, which may be too easy, the precursor alone first goes on depositing at 175 °C in rev-vdW-DF2."}, {"member": "Ru(chd)(CO)3", "note": "The precursor's carbon has no sink in the model's main runs, so any that stays shuts the face, and limits the growth by assumption. A lack of deposition by the precursor alone, or a window's upper end, is therefore no sign that it's stable.", "optB88-vdW": 348.0}, {"member": "Ru(cod)(CO)3", "note": "No temperature can be given in rev-vdW-DF2, r²SCAN+rVV10 and RPBE. The precursor's carbon has no sink in the model's main runs, so any that stays shuts the face, and limits the growth by assumption. A lack of deposition by the precursor alone, or a window's upper end, is therefore no sign that it's stable. In the other limit, if its carbon can also become graphite with no barrier, which may be too easy, the precursor alone first goes on depositing at 325 °C in rev-vdW-DF2.", "optB88-vdW": 923.0}, {"member": "Ru(cymene)(chd)", "note": "No temperature can be given in rev-vdW-DF2, r²SCAN+rVV10, optB88-vdW and RPBE. The precursor's carbon has no sink in the model's main runs, so any that stays shuts the face, and limits the growth by assumption. A lack of deposition by the precursor alone, or a window's upper end, is therefore no sign that it's stable. In the other limit, if its carbon can also become graphite with no barrier, which may be too easy, the precursor alone first goes on depositing at 250 °C in rev-vdW-DF2."}, {"member": "Ru(cymene)(tmm)", "note": "No temperature can be given in rev-vdW-DF2, r²SCAN+rVV10, optB88-vdW and RPBE. The precursor's carbon has no sink in the model's main runs, so any that stays shuts the face, and limits the growth by assumption. A lack of deposition by the precursor alone, or a window's upper end, is therefore no sign that it's stable. In the other limit, if its carbon can also become graphite with no barrier, which may be too easy, the precursor alone first goes on depositing at 250 °C in rev-vdW-DF2."}, {"member": "Ru(dmbd)(CO)3", "note": "No temperature can be given in RPBE. With shared crowding, 673 K. The precursor's carbon has no sink in the model's main runs, so any that stays shuts the face, and limits the growth by assumption. A lack of deposition by the precursor alone, or a window's upper end, is therefore no sign that it's stable. In the other limit, if its carbon can also become graphite with no barrier, which may be too easy, the precursor alone first goes on depositing at 275 °C in rev-vdW-DF2.", "r²SCAN+rVV10": 723.0, "optB88-vdW": 673.0}, {"member": "Ru(dmpd)2", "note": "No temperature can be given in rev-vdW-DF2, r²SCAN+rVV10, optB88-vdW and RPBE. The precursor's carbon has no sink in the model's main runs, so any that stays shuts the face, and limits the growth by assumption. A lack of deposition by the precursor alone, or a window's upper end, is therefore no sign that it's stable. In the other limit, if its carbon can also become graphite with no barrier, which may be too easy, the precursor alone first goes on depositing at 200 °C in rev-vdW-DF2."}, {"member": "Ru(hfac)2(CO)2", "note": "No temperature can be given in rev-vdW-DF2, r²SCAN+rVV10, optB88-vdW and RPBE. The precursor's carbon has no sink in the model's main runs, so any that stays shuts the face, and limits the growth by assumption. A lack of deposition by the precursor alone, or a window's upper end, is therefore no sign that it's stable. In the other limit, if its carbon can also become graphite with no barrier, which may be too easy, the precursor alone still stops up to 650 °C in rev-vdW-DF2. Other residues, or fragments that don't reach bare C, can still shut the face, so that is no sign of stability either."}, {"member": "Ru(tmm)(CO)3", "note": "No temperature can be given in RPBE. With shared crowding, 598 K. The precursor's carbon has no sink in the model's main runs, so any that stays shuts the face, and limits the growth by assumption. A lack of deposition by the precursor alone, or a window's upper end, is therefore no sign that it's stable. In the other limit, if its carbon can also become graphite with no barrier, which may be too easy, the precursor alone first goes on depositing at 300 °C in rev-vdW-DF2.", "optB88-vdW": 598.0}, {"member": "Ru3(CO)12", "note": "Perhaps lower in RPBE. The precursor's carbon has no sink in the model's main runs, so any that stays shuts the face, and limits the growth by assumption. A lack of deposition by the precursor alone, or a window's upper end, is therefore no sign that it's stable.", "r²SCAN+rVV10": 398.0, "optB88-vdW": 348.0}, {"member": "RuCl4", "note": "Its outcome depends on steps whose tops weren't found. RuCl3 (which is assumed to be as volatile as RuI3) leaves as fast as its vapour pressure in the model allows at 400 to 575 °C in rev-vdW-DF2; 350 to 600 °C in r²SCAN+rVV10; 425 to 625 °C in optB88-vdW. That rate is an upper bound, and the pressure can be several powers of ten off, so any etching, onset or end of growth there is unsure. Each functional takes free RuCl4 at its own lowest spin, with 0 unpaired electrons in rev-vdW-DF2, but 4 in r²SCAN+rVV10. On the face they all began from rev-vdW-DF2's spin, so one that favours another may bind it too weakly, by up to several tenths of an eV.", "rev-vdW-DF2": 498.0, "r²SCAN+rVV10": 573.0, "optB88-vdW": 498.0}, {"member": "RuCp2", "note": "No temperature can be given in rev-vdW-DF2, r²SCAN+rVV10, optB88-vdW and RPBE. The precursor's carbon has no sink in the model's main runs, so any that stays shuts the face, and limits the growth by assumption. A lack of deposition by the precursor alone, or a window's upper end, is therefore no sign that it's stable. In the other limit, if its carbon can also become graphite with no barrier, which may be too easy, the precursor alone first goes on depositing at 375 °C in rev-vdW-DF2."}, {"member": "RuF5", "note": "None up to 923 K in rev-vdW-DF2, r²SCAN+rVV10, optB88-vdW and RPBE. That rate is an upper bound, and the pressure can be several powers of ten off, so any etching, onset or end of growth there is unsure."}, {"member": "RuH2(PF3)4", "note": "None up to 923 K in RPBE. Perhaps lower in rev-vdW-DF2, r²SCAN+rVV10 and optB88-vdW."}, {"member": "RuO4", "note": "None up to 923 K in rev-vdW-DF2 and RPBE. RuO3 leaves as fast as its vapour pressure in the model allows at 425 to 650 °C in rev-vdW-DF2; 625 to 650 °C in r²SCAN+rVV10; 450 to 650 °C in optB88-vdW. That rate is an upper bound, and the pressure can be several powers of ten off, so any etching, onset or end of growth there is unsure.", "r²SCAN+rVV10": 823.0, "optB88-vdW": 898.0}, {"member": "RuOF4", "note": "None up to 923 K in rev-vdW-DF2, r²SCAN+rVV10, optB88-vdW and RPBE. That rate is an upper bound, and the pressure can be several powers of ten off, so any etching, onset or end of growth there is unsure."}, {"member": "[RuCl2(CO)3]2", "note": "Its outcome depends on steps whose tops weren't found. The precursor's carbon has no sink in the model's main runs, so any that stays shuts the face, and limits the growth by assumption. A lack of deposition by the precursor alone, or a window's upper end, is therefore no sign that it's stable. In the other limit, if its carbon can also become graphite with no barrier, which may be too easy, the precursor alone first goes on depositing at 300 °C in rev-vdW-DF2. RuCl3 (which is assumed to be as volatile as RuI3) leaves as fast as its vapour pressure in the model allows at 425 to 475 °C in rev-vdW-DF2; 375 to 550 °C in r²SCAN+rVV10; 425 to 525 °C in optB88-vdW. That rate is an upper bound, and the pressure can be several powers of ten off, so any etching, onset or end of growth there is unsure.", "rev-vdW-DF2": 573.0, "optB88-vdW": 598.0}]}, {"quantity": "the lowest temperature at which one dose of the precursor by itself leaves a C atom a nm² in broken ligands, in K", "methods_and_checks": ["Our own mean-field simulations of thermal ALD on one face of the film, every 25 °C from 50 to 650 °C, with rate constants from plane-wave DFT: rev-vdW-DF2's structures and vibrations, and each functional's single points. The model has only the film's own surface and buries free carbon only where a quantity says so, so it can miss the decomposition that ends a real window. It assumes that by-products never return, so that an uphill cycle can run, that a dose of Si or B limits itself, and that just one layer of a compound film can react in a cycle, and mixes freely. It also assumes that H and a co-reactant's own species don't crowd the precursor's, though in DFT's layers they do. Many windows rest on that, so a note gives rev-vdW-DF2's value with shared crowding where it differs. Each cycle has its own list of steps, whose choice can change a carbon-bearing precursor's growth hundreds of times, and decide whether there is any. A full layer can jam, since a step's products need their whole size in it, which can give a false lack of growth. Growth can be very sensitive to those sizes: making one residue 7% smaller cut one cycle's a hundredfold, and giving fragments that differ only in H their own sizes, in place of one, moved some onsets by over 200 K, in several functionals alike. Growth counts as the film's where it's near its composition, the precursor doesn't go on depositing with its residues, and no one foreign solid stays favoured, with over one atom a nm² of its foreign elements on the face, through all the doses (in unlimited growth, the precursor's) of the last cycle, or of most of the last ones where they swing. One usually is after some dose, so a real film may be impure. Growth doesn't count as self-limited where a longer dose of the precursor, or of a co-reactant with Al or Zn, was found to raise the deposit steeply, to several layers. All four functionals put every checked deposition from a halide, a carbonyl or RuO4 too far uphill, by about half of its enthalpy's mean size, so a lack of growth, or etching, may be false even where they agree. This model missed our pass mark against published processes (70% of each outcome right, and temperatures within 50 K, better than guessing their median and 75% in order). So did an earlier version, whose cases guided its changes. It ran at its own doses, on flat faces, and is fitted to no case, but wasn't built blind to any. Growth counted, self-limited or not, at any temperature that the paper tried, unless one foreign solid stayed favoured. The figures are rev-vdW-DF2's. Its new cases are too few for a pass. Of 6 processes that grew the metal, it grew it in 3, but all of those are just old cases with one more dose. In 6 that grew an oxide or a nitride, it grew no metal, but nothing else either. For 7 precursors, its temperatures of decomposition were a mean 219 K from the published ones (42% of the absolute temperature; +162 K with its sign), or 120 K (23%; +40 K) if their carbon can become graphite, against 85 K for guessing their median. Many of the published ones are only upper bounds, and one is disputed. On the old cases, which are no test of the changes, it grew the metal in 19 of the 24 that did (RPBE in 4, and rev-vdW-DF2 in 2 if every adsorbate crowds every other), and wrongly in 3 of the 11 that didn't. It was off by 78 K (16%; +58 K) in 18 lowest reported temperatures of growth, against 47 K for guessing, and by 267 K (50%; +255 K) in 8 of decomposition, or 126 K (24%; +37 K) with graphite, against 86 K. Temperatures outside 50 to 650 °C count as those ends, and without graphite 9 of the 15 precursors didn't decompose below 650 °C. Most of the processes that grew the metal burn the ligands of Ru, Rh or Ir, and none confirms the model's growth from a chloride, or of a silicide or an aluminide. The model also missed our pass mark on published processes for Co, Cu, Ni, Pt, W and four nitrides, with no silicide or aluminide among them. They were listed beforehand, but the model was then changed after runs on closely related cycles, and a few weren't calculated. In rev-vdW-DF2 it grew the metal in 13 of 15 that did (7 if every adsorbate crowds every other, and 4 in RPBE), though two of those were only a Cu precursor's own decomposition. The count stayed at 13 until more of nitrogen's steps were added, which made it 14, but that came after these results had been seen, so the gain is no test. It grew the metal in just 2 of 12 more that had been set aside as poorer tests. It grew a conducting nitride in 2 of 10 that did, and only from 450 °C. Of 28 that gave an oxide, another nitride or nothing, it wrongly grew the conductor in 11 (4 with that crowding), and nothing in 14. With O₂ or O₃ as the only co-reactant, all 12 processes of Co, Cu, Ni and W really gave oxides, but it gave the metal in 7. It was off by a mean 122 K (23% of the absolute temperature; +89 K with its sign) in 11 lowest reported temperatures of growth, most of all on the nitrides, against 79 K for guessing their median. In 11 temperatures of decomposition, many only bounds and none on Cu or Ni, it was off by 264 K (51%; +264 K), or 135 K (26%; +84 K) with graphite, against 66 K. Those figures count as 650 °C the 2 that didn't grow below that, and the 7 that didn't decompose (1 with graphite)."], "members": [{"member": "Ru(C2H5)Cp(CO)2", "note": "Perhaps lower in rev-vdW-DF2, r²SCAN+rVV10, optB88-vdW and RPBE. The precursor's carbon has no sink in the model's main runs, so any that stays shuts the face, and limits the growth by assumption. A lack of deposition by the precursor alone, or a window's upper end, is therefore no sign that it's stable. In the other limit, if its carbon can also become graphite with no barrier, which may be too easy, the precursor alone first goes on depositing at 375 °C in rev-vdW-DF2."}, {"member": "Ru(C6H6)(chd)", "note": "None up to 923 K in RPBE. Perhaps lower in rev-vdW-DF2, r²SCAN+rVV10 and optB88-vdW. The precursor's carbon has no sink in the model's main runs, so any that stays shuts the face, and limits the growth by assumption. A lack of deposition by the precursor alone, or a window's upper end, is therefore no sign that it's stable. In the other limit, if its carbon can also become graphite with no barrier, which may be too easy, the precursor alone first goes on depositing at 50 °C in rev-vdW-DF2."}, {"member": "Ru(C6H6)(tmm)", "note": "None up to 923 K in RPBE. Perhaps lower in rev-vdW-DF2, r²SCAN+rVV10 and optB88-vdW. The precursor's carbon has no sink in the model's main runs, so any that stays shuts the face, and limits the growth by assumption. A lack of deposition by the precursor alone, or a window's upper end, is therefore no sign that it's stable. In the other limit, if its carbon can also become graphite with no barrier, which may be too easy, the precursor alone first goes on depositing at 275 °C in rev-vdW-DF2."}, {"member": "Ru(CH2CHCH2)2(cod)", "note": "None up to 923 K in RPBE. Perhaps lower in rev-vdW-DF2, r²SCAN+rVV10 and optB88-vdW. The precursor's carbon has no sink in the model's main runs, so any that stays shuts the face, and limits the growth by assumption. A lack of deposition by the precursor alone, or a window's upper end, is therefore no sign that it's stable. In the other limit, if its carbon can also become graphite with no barrier, which may be too easy, the precursor alone first goes on depositing at 350 °C in rev-vdW-DF2."}, {"member": "Ru(CH2CHCHCH2)(CO)3", "note": "Perhaps lower in rev-vdW-DF2, r²SCAN+rVV10, optB88-vdW and RPBE. As the precursor lands, a ligand already lets go of much of its hold on the metal, so its binding includes that, and its first barriers aren't those of the whole molecule. Whether a search finds such a form is partly chance, and can make similar precursors' binding differ by over 2 eV. The precursor's carbon has no sink in the model's main runs, so any that stays shuts the face, and limits the growth by assumption. A lack of deposition by the precursor alone, or a window's upper end, is therefore no sign that it's stable. In the other limit, if its carbon can also become graphite with no barrier, which may be too easy, the precursor alone first goes on depositing at 250 °C in rev-vdW-DF2."}, {"member": "Ru(CH2CHCHCH2)(PhEt)", "note": "Perhaps lower in rev-vdW-DF2, r²SCAN+rVV10, optB88-vdW and RPBE. As the precursor lands, a ligand already lets go of much of its hold on the metal, so its binding includes that, and its first barriers aren't those of the whole molecule. Whether a search finds such a form is partly chance, and can make similar precursors' binding differ by over 2 eV. The precursor's carbon has no sink in the model's main runs, so any that stays shuts the face, and limits the growth by assumption. A lack of deposition by the precursor alone, or a window's upper end, is therefore no sign that it's stable. In the other limit, if its carbon can also become graphite with no barrier, which may be too easy, the precursor alone first goes on depositing at 200 °C in rev-vdW-DF2."}, {"member": "Ru(CH3)Cp(CO)2", "note": "Perhaps lower in rev-vdW-DF2, r²SCAN+rVV10, optB88-vdW and RPBE. The precursor's carbon has no sink in the model's main runs, so any that stays shuts the face, and limits the growth by assumption. A lack of deposition by the precursor alone, or a window's upper end, is therefore no sign that it's stable. In the other limit, if its carbon can also become graphite with no barrier, which may be too easy, the precursor alone first goes on depositing at 400 °C in rev-vdW-DF2."}, {"member": "Ru(CO)5", "note": "None up to 923 K in RPBE. The precursor's carbon has no sink in the model's main runs, so any that stays shuts the face, and limits the growth by assumption. A lack of deposition by the precursor alone, or a window's upper end, is therefore no sign that it's stable. In the other limit, if its carbon can also become graphite with no barrier, which may be too easy, the precursor alone first goes on depositing at 75 °C in rev-vdW-DF2.", "rev-vdW-DF2": 848.0, "r²SCAN+rVV10": 898.0, "optB88-vdW": 848.0}, {"member": "Ru(EtCp)(dmpd)", "note": "None up to 923 K in RPBE. Perhaps lower in rev-vdW-DF2, r²SCAN+rVV10 and optB88-vdW. The precursor's carbon has no sink in the model's main runs, so any that stays shuts the face, and limits the growth by assumption. A lack of deposition by the precursor alone, or a window's upper end, is therefore no sign that it's stable. In the other limit, if its carbon can also become graphite with no barrier, which may be too easy, the precursor alone first goes on depositing at 250 °C in rev-vdW-DF2."}, {"member": "Ru(EtCp)2", "note": "None up to 923 K in RPBE. Perhaps lower in rev-vdW-DF2, r²SCAN+rVV10 and optB88-vdW. The precursor's carbon has no sink in the model's main runs, so any that stays shuts the face, and limits the growth by assumption. A lack of deposition by the precursor alone, or a window's upper end, is therefore no sign that it's stable. In the other limit, if its carbon can also become graphite with no barrier, which may be too easy, the precursor alone first goes on depositing at 250 °C in rev-vdW-DF2."}, {"member": "Ru(Me-amd)2(CO)2", "note": "Perhaps lower in rev-vdW-DF2, r²SCAN+rVV10, optB88-vdW and RPBE. As the precursor lands, a ligand already lets go of much of its hold on the metal, so its binding includes that, and its first barriers aren't those of the whole molecule. Whether a search finds such a form is partly chance, and can make similar precursors' binding differ by over 2 eV. The precursor's carbon has no sink in the model's main runs, so any that stays shuts the face, and limits the growth by assumption. A lack of deposition by the precursor alone, or a window's upper end, is therefore no sign that it's stable. In the other limit, if its carbon can also become graphite with no barrier, which may be too easy, the precursor alone first goes on depositing at 175 °C in rev-vdW-DF2."}, {"member": "Ru(MeCp)2", "note": "None up to 923 K in RPBE. Perhaps lower in rev-vdW-DF2, r²SCAN+rVV10 and optB88-vdW. The precursor's carbon has no sink in the model's main runs, so any that stays shuts the face, and limits the growth by assumption. A lack of deposition by the precursor alone, or a window's upper end, is therefore no sign that it's stable. In the other limit, if its carbon can also become graphite with no barrier, which may be too easy, the precursor alone first goes on depositing at 375 °C in rev-vdW-DF2."}, {"member": "Ru(PhEt)(chd)", "note": "None up to 923 K in RPBE. Perhaps lower in rev-vdW-DF2, r²SCAN+rVV10 and optB88-vdW. The precursor's carbon has no sink in the model's main runs, so any that stays shuts the face, and limits the growth by assumption. A lack of deposition by the precursor alone, or a window's upper end, is therefore no sign that it's stable. In the other limit, if its carbon can also become graphite with no barrier, which may be too easy, the precursor alone first goes on depositing at 225 °C in rev-vdW-DF2."}, {"member": "Ru(acac)2(CO)2", "note": "None up to 923 K in RPBE. Perhaps lower in rev-vdW-DF2, r²SCAN+rVV10 and optB88-vdW. The precursor's carbon has no sink in the model's main runs, so any that stays shuts the face, and limits the growth by assumption. A lack of deposition by the precursor alone, or a window's upper end, is therefore no sign that it's stable. In the other limit, if its carbon can also become graphite with no barrier, which may be too easy, the precursor alone first goes on depositing at 175 °C in rev-vdW-DF2."}, {"member": "Ru(acac)3", "note": "None up to 923 K in RPBE. Perhaps lower in rev-vdW-DF2, r²SCAN+rVV10 and optB88-vdW. The precursor's carbon has no sink in the model's main runs, so any that stays shuts the face, and limits the growth by assumption. A lack of deposition by the precursor alone, or a window's upper end, is therefore no sign that it's stable. In the other limit, if its carbon can also become graphite with no barrier, which may be too easy, the precursor alone first goes on depositing at 175 °C in rev-vdW-DF2."}, {"member": "Ru(chd)(CO)3", "note": "The precursor's carbon has no sink in the model's main runs, so any that stays shuts the face, and limits the growth by assumption. A lack of deposition by the precursor alone, or a window's upper end, is therefore no sign that it's stable.", "rev-vdW-DF2": 598.0, "optB88-vdW": 573.0}, {"member": "Ru(cod)(CO)3", "note": "Perhaps lower in rev-vdW-DF2, r²SCAN+rVV10, optB88-vdW and RPBE. The precursor's carbon has no sink in the model's main runs, so any that stays shuts the face, and limits the growth by assumption. A lack of deposition by the precursor alone, or a window's upper end, is therefore no sign that it's stable. In the other limit, if its carbon can also become graphite with no barrier, which may be too easy, the precursor alone first goes on depositing at 325 °C in rev-vdW-DF2."}, {"member": "Ru(cymene)(chd)", "note": "None up to 923 K in RPBE. Perhaps lower in rev-vdW-DF2, r²SCAN+rVV10 and optB88-vdW. The precursor's carbon has no sink in the model's main runs, so any that stays shuts the face, and limits the growth by assumption. A lack of deposition by the precursor alone, or a window's upper end, is therefore no sign that it's stable. In the other limit, if its carbon can also become graphite with no barrier, which may be too easy, the precursor alone first goes on depositing at 250 °C in rev-vdW-DF2."}, {"member": "Ru(cymene)(tmm)", "note": "None up to 923 K in RPBE. Perhaps lower in rev-vdW-DF2, r²SCAN+rVV10 and optB88-vdW. The precursor's carbon has no sink in the model's main runs, so any that stays shuts the face, and limits the growth by assumption. A lack of deposition by the precursor alone, or a window's upper end, is therefore no sign that it's stable. In the other limit, if its carbon can also become graphite with no barrier, which may be too easy, the precursor alone first goes on depositing at 250 °C in rev-vdW-DF2."}, {"member": "Ru(dmbd)(CO)3", "note": "Perhaps lower in rev-vdW-DF2, r²SCAN+rVV10, optB88-vdW and RPBE. The precursor's carbon has no sink in the model's main runs, so any that stays shuts the face, and limits the growth by assumption. A lack of deposition by the precursor alone, or a window's upper end, is therefore no sign that it's stable. In the other limit, if its carbon can also become graphite with no barrier, which may be too easy, the precursor alone first goes on depositing at 275 °C in rev-vdW-DF2."}, {"member": "Ru(dmpd)2", "note": "None up to 923 K in RPBE. Perhaps lower in rev-vdW-DF2, r²SCAN+rVV10 and optB88-vdW. The precursor's carbon has no sink in the model's main runs, so any that stays shuts the face, and limits the growth by assumption. A lack of deposition by the precursor alone, or a window's upper end, is therefore no sign that it's stable. In the other limit, if its carbon can also become graphite with no barrier, which may be too easy, the precursor alone first goes on depositing at 200 °C in rev-vdW-DF2."}, {"member": "Ru(hfac)2(CO)2", "note": "None up to 923 K in RPBE. Perhaps lower in optB88-vdW. The precursor's carbon has no sink in the model's main runs, so any that stays shuts the face, and limits the growth by assumption. A lack of deposition by the precursor alone, or a window's upper end, is therefore no sign that it's stable. In the other limit, if its carbon can also become graphite with no barrier, which may be too easy, the precursor alone still stops up to 650 °C in rev-vdW-DF2. Other residues, or fragments that don't reach bare C, can still shut the face, so that is no sign of stability either.", "rev-vdW-DF2": 348.0}, {"member": "Ru(tmm)(CO)3", "note": "Perhaps lower in rev-vdW-DF2, r²SCAN+rVV10, optB88-vdW and RPBE. The precursor's carbon has no sink in the model's main runs, so any that stays shuts the face, and limits the growth by assumption. A lack of deposition by the precursor alone, or a window's upper end, is therefore no sign that it's stable. In the other limit, if its carbon can also become graphite with no barrier, which may be too easy, the precursor alone first goes on depositing at 300 °C in rev-vdW-DF2."}, {"member": "Ru3(CO)12", "note": "None up to 923 K in RPBE. The precursor's carbon has no sink in the model's main runs, so any that stays shuts the face, and limits the growth by assumption. A lack of deposition by the precursor alone, or a window's upper end, is therefore no sign that it's stable.", "rev-vdW-DF2": 848.0, "r²SCAN+rVV10": 898.0, "optB88-vdW": 848.0}, {"member": "RuCp2", "note": "None up to 923 K in RPBE. Perhaps lower in rev-vdW-DF2, r²SCAN+rVV10 and optB88-vdW. The precursor's carbon has no sink in the model's main runs, so any that stays shuts the face, and limits the growth by assumption. A lack of deposition by the precursor alone, or a window's upper end, is therefore no sign that it's stable. In the other limit, if its carbon can also become graphite with no barrier, which may be too easy, the precursor alone first goes on depositing at 375 °C in rev-vdW-DF2."}, {"member": "[RuCl2(CO)3]2", "note": "None up to 923 K in rev-vdW-DF2, r²SCAN+rVV10, optB88-vdW and RPBE. Its outcome depends on steps whose tops weren't found. The precursor's carbon has no sink in the model's main runs, so any that stays shuts the face, and limits the growth by assumption. A lack of deposition by the precursor alone, or a window's upper end, is therefore no sign that it's stable. In the other limit, if its carbon can also become graphite with no barrier, which may be too easy, the precursor alone first goes on depositing at 300 °C in rev-vdW-DF2. RuCl3 (which is assumed to be as volatile as RuI3) leaves as fast as its vapour pressure in the model allows at 425 to 475 °C in rev-vdW-DF2; 375 to 550 °C in r²SCAN+rVV10; 425 to 525 °C in optB88-vdW. That rate is an upper bound, and the pressure can be several powers of ten off, so any etching, onset or end of growth there is unsure."}]}, {"quantity": "the lowest temperature at which the precursor by itself goes on depositing if its carbon can also become graphite with no barrier, in K", "methods_and_checks": ["Our own mean-field simulations of thermal ALD on one face of the film, every 25 °C from 50 to 650 °C, with rate constants from plane-wave DFT: rev-vdW-DF2's structures and vibrations, and each functional's single points. The model has only the film's own surface and buries free carbon only where a quantity says so, so it can miss the decomposition that ends a real window. It assumes that by-products never return, so that an uphill cycle can run, that a dose of Si or B limits itself, and that just one layer of a compound film can react in a cycle, and mixes freely. It also assumes that H and a co-reactant's own species don't crowd the precursor's, though in DFT's layers they do. Many windows rest on that, so a note gives rev-vdW-DF2's value with shared crowding where it differs. Each cycle has its own list of steps, whose choice can change a carbon-bearing precursor's growth hundreds of times, and decide whether there is any. A full layer can jam, since a step's products need their whole size in it, which can give a false lack of growth. Growth can be very sensitive to those sizes: making one residue 7% smaller cut one cycle's a hundredfold, and giving fragments that differ only in H their own sizes, in place of one, moved some onsets by over 200 K, in several functionals alike. Growth counts as the film's where it's near its composition, the precursor doesn't go on depositing with its residues, and no one foreign solid stays favoured, with over one atom a nm² of its foreign elements on the face, through all the doses (in unlimited growth, the precursor's) of the last cycle, or of most of the last ones where they swing. One usually is after some dose, so a real film may be impure. Growth doesn't count as self-limited where a longer dose of the precursor, or of a co-reactant with Al or Zn, was found to raise the deposit steeply, to several layers. All four functionals put every checked deposition from a halide, a carbonyl or RuO4 too far uphill, by about half of its enthalpy's mean size, so a lack of growth, or etching, may be false even where they agree. This model missed our pass mark against published processes (70% of each outcome right, and temperatures within 50 K, better than guessing their median and 75% in order). So did an earlier version, whose cases guided its changes. It ran at its own doses, on flat faces, and is fitted to no case, but wasn't built blind to any. Growth counted, self-limited or not, at any temperature that the paper tried, unless one foreign solid stayed favoured. The figures are rev-vdW-DF2's. Its new cases are too few for a pass. Of 6 processes that grew the metal, it grew it in 3, but all of those are just old cases with one more dose. In 6 that grew an oxide or a nitride, it grew no metal, but nothing else either. For 7 precursors, its temperatures of decomposition were a mean 219 K from the published ones (42% of the absolute temperature; +162 K with its sign), or 120 K (23%; +40 K) if their carbon can become graphite, against 85 K for guessing their median. Many of the published ones are only upper bounds, and one is disputed. On the old cases, which are no test of the changes, it grew the metal in 19 of the 24 that did (RPBE in 4, and rev-vdW-DF2 in 2 if every adsorbate crowds every other), and wrongly in 3 of the 11 that didn't. It was off by 78 K (16%; +58 K) in 18 lowest reported temperatures of growth, against 47 K for guessing, and by 267 K (50%; +255 K) in 8 of decomposition, or 126 K (24%; +37 K) with graphite, against 86 K. Temperatures outside 50 to 650 °C count as those ends, and without graphite 9 of the 15 precursors didn't decompose below 650 °C. Most of the processes that grew the metal burn the ligands of Ru, Rh or Ir, and none confirms the model's growth from a chloride, or of a silicide or an aluminide. The model also missed our pass mark on published processes for Co, Cu, Ni, Pt, W and four nitrides, with no silicide or aluminide among them. They were listed beforehand, but the model was then changed after runs on closely related cycles, and a few weren't calculated. In rev-vdW-DF2 it grew the metal in 13 of 15 that did (7 if every adsorbate crowds every other, and 4 in RPBE), though two of those were only a Cu precursor's own decomposition. The count stayed at 13 until more of nitrogen's steps were added, which made it 14, but that came after these results had been seen, so the gain is no test. It grew the metal in just 2 of 12 more that had been set aside as poorer tests. It grew a conducting nitride in 2 of 10 that did, and only from 450 °C. Of 28 that gave an oxide, another nitride or nothing, it wrongly grew the conductor in 11 (4 with that crowding), and nothing in 14. With O₂ or O₃ as the only co-reactant, all 12 processes of Co, Cu, Ni and W really gave oxides, but it gave the metal in 7. It was off by a mean 122 K (23% of the absolute temperature; +89 K with its sign) in 11 lowest reported temperatures of growth, most of all on the nitrides, against 79 K for guessing their median. In 11 temperatures of decomposition, many only bounds and none on Cu or Ni, it was off by 264 K (51%; +264 K), or 135 K (26%; +84 K) with graphite, against 66 K. Those figures count as 650 °C the 2 that didn't grow below that, and the 7 that didn't decompose (1 with graphite)."], "members": [{"member": "Ru(C2H5)Cp(CO)2", "note": "The precursor's carbon has no sink in the model's main runs, so any that stays shuts the face, and limits the growth by assumption. A lack of deposition by the precursor alone, or a window's upper end, is therefore no sign that it's stable. In the other limit, if its carbon can also become graphite with no barrier, which may be too easy, the precursor alone first goes on depositing at 375 °C in rev-vdW-DF2.", "r²SCAN+rVV10": 673.0, "RPBE": 573.0}, {"member": "Ru(C6H6)(chd)", "note": "No temperature can be given in RPBE. Perhaps lower in rev-vdW-DF2, r²SCAN+rVV10 and optB88-vdW. The precursor's carbon has no sink in the model's main runs, so any that stays shuts the face, and limits the growth by assumption. A lack of deposition by the precursor alone, or a window's upper end, is therefore no sign that it's stable. In the other limit, if its carbon can also become graphite with no barrier, which may be too easy, the precursor alone first goes on depositing at 50 °C in rev-vdW-DF2."}, {"member": "Ru(C6H6)(tmm)", "note": "No temperature can be given in RPBE. The precursor's carbon has no sink in the model's main runs, so any that stays shuts the face, and limits the growth by assumption. A lack of deposition by the precursor alone, or a window's upper end, is therefore no sign that it's stable. In the other limit, if its carbon can also become graphite with no barrier, which may be too easy, the precursor alone first goes on depositing at 275 °C in rev-vdW-DF2.", "rev-vdW-DF2": 548.0, "r²SCAN+rVV10": 523.0, "optB88-vdW": 548.0}, {"member": "Ru(CH2CHCH2)2(cod)", "note": "No temperature can be given in RPBE. The precursor's carbon has no sink in the model's main runs, so any that stays shuts the face, and limits the growth by assumption. A lack of deposition by the precursor alone, or a window's upper end, is therefore no sign that it's stable. In the other limit, if its carbon can also become graphite with no barrier, which may be too easy, the precursor alone first goes on depositing at 350 °C in rev-vdW-DF2.", "optB88-vdW": 598.0}, {"member": "Ru(CH2CHCHCH2)(CO)3", "note": "As the precursor lands, a ligand already lets go of much of its hold on the metal, so its binding includes that, and its first barriers aren't those of the whole molecule. Whether a search finds such a form is partly chance, and can make similar precursors' binding differ by over 2 eV. The precursor's carbon has no sink in the model's main runs, so any that stays shuts the face, and limits the growth by assumption. A lack of deposition by the precursor alone, or a window's upper end, is therefore no sign that it's stable. In the other limit, if its carbon can also become graphite with no barrier, which may be too easy, the precursor alone first goes on depositing at 250 °C in rev-vdW-DF2.", "rev-vdW-DF2": 523.0, "r²SCAN+rVV10": 523.0, "optB88-vdW": 523.0, "RPBE": 448.0}, {"member": "Ru(CH2CHCHCH2)(PhEt)", "note": "As the precursor lands, a ligand already lets go of much of its hold on the metal, so its binding includes that, and its first barriers aren't those of the whole molecule. Whether a search finds such a form is partly chance, and can make similar precursors' binding differ by over 2 eV. The precursor's carbon has no sink in the model's main runs, so any that stays shuts the face, and limits the growth by assumption. A lack of deposition by the precursor alone, or a window's upper end, is therefore no sign that it's stable. In the other limit, if its carbon can also become graphite with no barrier, which may be too easy, the precursor alone first goes on depositing at 200 °C in rev-vdW-DF2.", "rev-vdW-DF2": 473.0, "r²SCAN+rVV10": 498.0, "optB88-vdW": 523.0, "RPBE": 448.0}, {"member": "Ru(CH3)Cp(CO)2", "note": "The precursor's carbon has no sink in the model's main runs, so any that stays shuts the face, and limits the growth by assumption. A lack of deposition by the precursor alone, or a window's upper end, is therefore no sign that it's stable. In the other limit, if its carbon can also become graphite with no barrier, which may be too easy, the precursor alone first goes on depositing at 400 °C in rev-vdW-DF2.", "rev-vdW-DF2": 673.0, "r²SCAN+rVV10": 723.0, "optB88-vdW": 673.0, "RPBE": 573.0}, {"member": "Ru(CO)5", "note": "Perhaps lower in optB88-vdW and RPBE. The precursor's carbon has no sink in the model's main runs, so any that stays shuts the face, and limits the growth by assumption. A lack of deposition by the precursor alone, or a window's upper end, is therefore no sign that it's stable. In the other limit, if its carbon can also become graphite with no barrier, which may be too easy, the precursor alone first goes on depositing at 75 °C in rev-vdW-DF2.", "rev-vdW-DF2": 348.0, "r²SCAN+rVV10": 398.0}, {"member": "Ru(EtCp)(dmpd)", "note": "No temperature can be given in RPBE. The precursor's carbon has no sink in the model's main runs, so any that stays shuts the face, and limits the growth by assumption. A lack of deposition by the precursor alone, or a window's upper end, is therefore no sign that it's stable. In the other limit, if its carbon can also become graphite with no barrier, which may be too easy, the precursor alone first goes on depositing at 250 °C in rev-vdW-DF2.", "rev-vdW-DF2": 523.0, "r²SCAN+rVV10": 548.0, "optB88-vdW": 523.0}, {"member": "Ru(EtCp)2", "note": "No temperature can be given in RPBE. With shared crowding, 548 K. The precursor's carbon has no sink in the model's main runs, so any that stays shuts the face, and limits the growth by assumption. A lack of deposition by the precursor alone, or a window's upper end, is therefore no sign that it's stable. In the other limit, if its carbon can also become graphite with no barrier, which may be too easy, the precursor alone first goes on depositing at 250 °C in rev-vdW-DF2.", "rev-vdW-DF2": 523.0, "r²SCAN+rVV10": 523.0, "optB88-vdW": 523.0}, {"member": "Ru(Me-amd)2(CO)2", "note": "No temperature can be given in RPBE. As the precursor lands, a ligand already lets go of much of its hold on the metal, so its binding includes that, and its first barriers aren't those of the whole molecule. Whether a search finds such a form is partly chance, and can make similar precursors' binding differ by over 2 eV. The precursor's carbon has no sink in the model's main runs, so any that stays shuts the face, and limits the growth by assumption. A lack of deposition by the precursor alone, or a window's upper end, is therefore no sign that it's stable. In the other limit, if its carbon can also become graphite with no barrier, which may be too easy, the precursor alone first goes on depositing at 175 °C in rev-vdW-DF2.", "rev-vdW-DF2": 448.0, "r²SCAN+rVV10": 473.0, "optB88-vdW": 448.0}, {"member": "Ru(MeCp)2", "note": "No temperature can be given in RPBE. The precursor's carbon has no sink in the model's main runs, so any that stays shuts the face, and limits the growth by assumption. A lack of deposition by the precursor alone, or a window's upper end, is therefore no sign that it's stable. In the other limit, if its carbon can also become graphite with no barrier, which may be too easy, the precursor alone first goes on depositing at 375 °C in rev-vdW-DF2."}, {"member": "Ru(PhEt)(chd)", "note": "No temperature can be given in RPBE. With shared crowding, 523 K. The precursor's carbon has no sink in the model's main runs, so any that stays shuts the face, and limits the growth by assumption. A lack of deposition by the precursor alone, or a window's upper end, is therefore no sign that it's stable. In the other limit, if its carbon can also become graphite with no barrier, which may be too easy, the precursor alone first goes on depositing at 225 °C in rev-vdW-DF2.", "rev-vdW-DF2": 498.0, "r²SCAN+rVV10": 548.0, "optB88-vdW": 498.0}, {"member": "Ru(acac)2(CO)2", "note": "No temperature can be given in RPBE. The precursor's carbon has no sink in the model's main runs, so any that stays shuts the face, and limits the growth by assumption. A lack of deposition by the precursor alone, or a window's upper end, is therefore no sign that it's stable. In the other limit, if its carbon can also become graphite with no barrier, which may be too easy, the precursor alone first goes on depositing at 175 °C in rev-vdW-DF2.", "rev-vdW-DF2": 448.0, "r²SCAN+rVV10": 473.0, "optB88-vdW": 423.0}, {"member": "Ru(acac)3", "note": "No temperature can be given in RPBE. The precursor's carbon has no sink in the model's main runs, so any that stays shuts the face, and limits the growth by assumption. A lack of deposition by the precursor alone, or a window's upper end, is therefore no sign that it's stable. In the other limit, if its carbon can also become graphite with no barrier, which may be too easy, the precursor alone first goes on depositing at 175 °C in rev-vdW-DF2.", "rev-vdW-DF2": 448.0, "r²SCAN+rVV10": 498.0, "optB88-vdW": 448.0}, {"member": "Ru(chd)(CO)3", "note": "The precursor's carbon has no sink in the model's main runs, so any that stays shuts the face, and limits the growth by assumption. A lack of deposition by the precursor alone, or a window's upper end, is therefore no sign that it's stable.", "optB88-vdW": 348.0}, {"member": "Ru(cod)(CO)3", "note": "The precursor's carbon has no sink in the model's main runs, so any that stays shuts the face, and limits the growth by assumption. A lack of deposition by the precursor alone, or a window's upper end, is therefore no sign that it's stable. In the other limit, if its carbon can also become graphite with no barrier, which may be too easy, the precursor alone first goes on depositing at 325 °C in rev-vdW-DF2.", "rev-vdW-DF2": 598.0, "optB88-vdW": 673.0}, {"member": "Ru(cymene)(chd)", "note": "No temperature can be given in RPBE. The precursor's carbon has no sink in the model's main runs, so any that stays shuts the face, and limits the growth by assumption. A lack of deposition by the precursor alone, or a window's upper end, is therefore no sign that it's stable. In the other limit, if its carbon can also become graphite with no barrier, which may be too easy, the precursor alone first goes on depositing at 250 °C in rev-vdW-DF2.", "rev-vdW-DF2": 523.0, "r²SCAN+rVV10": 573.0, "optB88-vdW": 498.0}, {"member": "Ru(cymene)(tmm)", "note": "No temperature can be given in RPBE. The precursor's carbon has no sink in the model's main runs, so any that stays shuts the face, and limits the growth by assumption. A lack of deposition by the precursor alone, or a window's upper end, is therefore no sign that it's stable. In the other limit, if its carbon can also become graphite with no barrier, which may be too easy, the precursor alone first goes on depositing at 250 °C in rev-vdW-DF2.", "rev-vdW-DF2": 523.0, "r²SCAN+rVV10": 573.0, "optB88-vdW": 523.0}, {"member": "Ru(dmbd)(CO)3", "note": "With shared crowding, 573 K. The precursor's carbon has no sink in the model's main runs, so any that stays shuts the face, and limits the growth by assumption. A lack of deposition by the precursor alone, or a window's upper end, is therefore no sign that it's stable. In the other limit, if its carbon can also become graphite with no barrier, which may be too easy, the precursor alone first goes on depositing at 275 °C in rev-vdW-DF2.", "rev-vdW-DF2": 548.0, "r²SCAN+rVV10": 548.0, "optB88-vdW": 548.0, "RPBE": 473.0}, {"member": "Ru(dmpd)2", "note": "No temperature can be given in RPBE. The precursor's carbon has no sink in the model's main runs, so any that stays shuts the face, and limits the growth by assumption. A lack of deposition by the precursor alone, or a window's upper end, is therefore no sign that it's stable. In the other limit, if its carbon can also become graphite with no barrier, which may be too easy, the precursor alone first goes on depositing at 200 °C in rev-vdW-DF2.", "rev-vdW-DF2": 473.0, "r²SCAN+rVV10": 498.0, "optB88-vdW": 473.0}, {"member": "Ru(hfac)2(CO)2", "note": "No temperature can be given in rev-vdW-DF2, r²SCAN+rVV10, optB88-vdW and RPBE. The precursor's carbon has no sink in the model's main runs, so any that stays shuts the face, and limits the growth by assumption. A lack of deposition by the precursor alone, or a window's upper end, is therefore no sign that it's stable. In the other limit, if its carbon can also become graphite with no barrier, which may be too easy, the precursor alone still stops up to 650 °C in rev-vdW-DF2. Other residues, or fragments that don't reach bare C, can still shut the face, so that is no sign of stability either."}, {"member": "Ru(tmm)(CO)3", "note": "The precursor's carbon has no sink in the model's main runs, so any that stays shuts the face, and limits the growth by assumption. A lack of deposition by the precursor alone, or a window's upper end, is therefore no sign that it's stable. In the other limit, if its carbon can also become graphite with no barrier, which may be too easy, the precursor alone first goes on depositing at 300 °C in rev-vdW-DF2.", "rev-vdW-DF2": 573.0, "r²SCAN+rVV10": 598.0, "optB88-vdW": 573.0, "RPBE": 473.0}, {"member": "Ru3(CO)12", "note": "Perhaps lower in RPBE. The precursor's carbon has no sink in the model's main runs, so any that stays shuts the face, and limits the growth by assumption. A lack of deposition by the precursor alone, or a window's upper end, is therefore no sign that it's stable.", "r²SCAN+rVV10": 398.0, "optB88-vdW": 348.0}, {"member": "RuCp2", "note": "No temperature can be given in RPBE. The precursor's carbon has no sink in the model's main runs, so any that stays shuts the face, and limits the growth by assumption. A lack of deposition by the precursor alone, or a window's upper end, is therefore no sign that it's stable. In the other limit, if its carbon can also become graphite with no barrier, which may be too easy, the precursor alone first goes on depositing at 375 °C in rev-vdW-DF2.", "r²SCAN+rVV10": 673.0}, {"member": "[RuCl2(CO)3]2", "note": "Its outcome depends on steps whose tops weren't found. The precursor's carbon has no sink in the model's main runs, so any that stays shuts the face, and limits the growth by assumption. A lack of deposition by the precursor alone, or a window's upper end, is therefore no sign that it's stable. In the other limit, if its carbon can also become graphite with no barrier, which may be too easy, the precursor alone first goes on depositing at 300 °C in rev-vdW-DF2. RuCl3 (which is assumed to be as volatile as RuI3) leaves as fast as its vapour pressure in the model allows at 425 to 475 °C in rev-vdW-DF2; 375 to 550 °C in r²SCAN+rVV10; 425 to 525 °C in optB88-vdW. That rate is an upper bound, and the pressure can be several powers of ten off, so any etching, onset or end of growth there is unsure.", "rev-vdW-DF2": 573.0, "optB88-vdW": 598.0}]}, {"quantity": "the width of the film's window of self-limited growth up to 400 °C, in K (25 for each temperature in it)", "methods_and_checks": ["Our own mean-field simulations of thermal ALD on one face of the film, every 25 °C from 50 to 650 °C, with rate constants from plane-wave DFT: rev-vdW-DF2's structures and vibrations, and each functional's single points. The model has only the film's own surface and buries free carbon only where a quantity says so, so it can miss the decomposition that ends a real window. It assumes that by-products never return, so that an uphill cycle can run, that a dose of Si or B limits itself, and that just one layer of a compound film can react in a cycle, and mixes freely. It also assumes that H and a co-reactant's own species don't crowd the precursor's, though in DFT's layers they do. Many windows rest on that, so a note gives rev-vdW-DF2's value with shared crowding where it differs. Each cycle has its own list of steps, whose choice can change a carbon-bearing precursor's growth hundreds of times, and decide whether there is any. A full layer can jam, since a step's products need their whole size in it, which can give a false lack of growth. Growth can be very sensitive to those sizes: making one residue 7% smaller cut one cycle's a hundredfold, and giving fragments that differ only in H their own sizes, in place of one, moved some onsets by over 200 K, in several functionals alike. Growth counts as the film's where it's near its composition, the precursor doesn't go on depositing with its residues, and no one foreign solid stays favoured, with over one atom a nm² of its foreign elements on the face, through all the doses (in unlimited growth, the precursor's) of the last cycle, or of most of the last ones where they swing. One usually is after some dose, so a real film may be impure. Growth doesn't count as self-limited where a longer dose of the precursor, or of a co-reactant with Al or Zn, was found to raise the deposit steeply, to several layers. All four functionals put every checked deposition from a halide, a carbonyl or RuO4 too far uphill, by about half of its enthalpy's mean size, so a lack of growth, or etching, may be false even where they agree. This model missed our pass mark against published processes (70% of each outcome right, and temperatures within 50 K, better than guessing their median and 75% in order). So did an earlier version, whose cases guided its changes. It ran at its own doses, on flat faces, and is fitted to no case, but wasn't built blind to any. Growth counted, self-limited or not, at any temperature that the paper tried, unless one foreign solid stayed favoured. The figures are rev-vdW-DF2's. Its new cases are too few for a pass. Of 6 processes that grew the metal, it grew it in 3, but all of those are just old cases with one more dose. In 6 that grew an oxide or a nitride, it grew no metal, but nothing else either. For 7 precursors, its temperatures of decomposition were a mean 219 K from the published ones (42% of the absolute temperature; +162 K with its sign), or 120 K (23%; +40 K) if their carbon can become graphite, against 85 K for guessing their median. Many of the published ones are only upper bounds, and one is disputed. On the old cases, which are no test of the changes, it grew the metal in 19 of the 24 that did (RPBE in 4, and rev-vdW-DF2 in 2 if every adsorbate crowds every other), and wrongly in 3 of the 11 that didn't. It was off by 78 K (16%; +58 K) in 18 lowest reported temperatures of growth, against 47 K for guessing, and by 267 K (50%; +255 K) in 8 of decomposition, or 126 K (24%; +37 K) with graphite, against 86 K. Temperatures outside 50 to 650 °C count as those ends, and without graphite 9 of the 15 precursors didn't decompose below 650 °C. Most of the processes that grew the metal burn the ligands of Ru, Rh or Ir, and none confirms the model's growth from a chloride, or of a silicide or an aluminide. The model also missed our pass mark on published processes for Co, Cu, Ni, Pt, W and four nitrides, with no silicide or aluminide among them. They were listed beforehand, but the model was then changed after runs on closely related cycles, and a few weren't calculated. In rev-vdW-DF2 it grew the metal in 13 of 15 that did (7 if every adsorbate crowds every other, and 4 in RPBE), though two of those were only a Cu precursor's own decomposition. The count stayed at 13 until more of nitrogen's steps were added, which made it 14, but that came after these results had been seen, so the gain is no test. It grew the metal in just 2 of 12 more that had been set aside as poorer tests. It grew a conducting nitride in 2 of 10 that did, and only from 450 °C. Of 28 that gave an oxide, another nitride or nothing, it wrongly grew the conductor in 11 (4 with that crowding), and nothing in 14. With O₂ or O₃ as the only co-reactant, all 12 processes of Co, Cu, Ni and W really gave oxides, but it gave the metal in 7. It was off by a mean 122 K (23% of the absolute temperature; +89 K with its sign) in 11 lowest reported temperatures of growth, most of all on the nitrides, against 79 K for guessing their median. In 11 temperatures of decomposition, many only bounds and none on Cu or Ni, it was off by 264 K (51%; +264 K), or 135 K (26%; +84 K) with graphite, against 66 K. Those figures count as 650 °C the 2 that didn't grow below that, and the 7 that didn't decompose (1 with graphite)."], "members": [{"member": "Ru(C2H5)Cp(CO)2", "note": "With shared crowding, 0 K. The precursor's own deposition leaves 0 K of rev-vdW-DF2's window if its carbon can also become graphite with no barrier. At 400 °C rev-vdW-DF2 favours solid C after Ru(C2H5)Cp(CO)2, by 0.97 eV an atom. The model keeps such atoms on top, for another dose to remove, so a real film may be less pure, or that solid. The precursor's carbon has no sink in the model's main runs, so any that stays shuts the face, and limits the growth by assumption. A lack of deposition by the precursor alone, or a window's upper end, is therefore no sign that it's stable. In the other limit, if its carbon can also become graphite with no barrier, which may be too easy, the precursor alone first goes on depositing at 375 °C in rev-vdW-DF2. At 350 °C in optB88-vdW the cycles don't settle, but swing, and their mean is given. Such swings need the model's uniform layer, and may not be real.", "r²SCAN+rVV10": 0.0}, {"member": "Ru(C6H6)(chd)", "note": "With shared crowding, 0 K. The precursor's own deposition leaves 0 K of rev-vdW-DF2's window if its carbon can also become graphite with no barrier. At 375 °C rev-vdW-DF2 favours solid C after Ru(C6H6)(chd), by 0.66 eV an atom. The model keeps such atoms on top, for another dose to remove, so a real film may be less pure, or that solid. The precursor's carbon has no sink in the model's main runs, so any that stays shuts the face, and limits the growth by assumption. A lack of deposition by the precursor alone, or a window's upper end, is therefore no sign that it's stable. In the other limit, if its carbon can also become graphite with no barrier, which may be too easy, the precursor alone first goes on depositing at 50 °C in rev-vdW-DF2. Growth counts as self-limited at 300 to 650 °C in rev-vdW-DF2; 350 to 650 °C in r²SCAN+rVV10; 300 to 650 °C in optB88-vdW, though it's unlimited at a lower temperature. Only thresholds tell the two apart, so it may still rise in step with the dose. "}, {"member": "Ru(C6H6)(tmm)", "note": "With shared crowding, 0 K. The precursor's own deposition leaves 0 K of rev-vdW-DF2's window if its carbon can also become graphite with no barrier. At 375 °C rev-vdW-DF2 favours solid C after Ru(C6H6)(tmm), by 0.79 eV an atom. The model keeps such atoms on top, for another dose to remove, so a real film may be less pure, or that solid. The precursor's carbon has no sink in the model's main runs, so any that stays shuts the face, and limits the growth by assumption. A lack of deposition by the precursor alone, or a window's upper end, is therefore no sign that it's stable. In the other limit, if its carbon can also become graphite with no barrier, which may be too easy, the precursor alone first goes on depositing at 275 °C in rev-vdW-DF2."}, {"member": "Ru(CH2CHCH2)2(cod)", "note": "With shared crowding, 0 K. The precursor's own deposition leaves 0 K of rev-vdW-DF2's window if its carbon can also become graphite with no barrier. At 400 °C rev-vdW-DF2 favours solid C after Ru(CH2CHCH2)2(cod), by 0.83 eV an atom. The model keeps such atoms on top, for another dose to remove, so a real film may be less pure, or that solid. The precursor's carbon has no sink in the model's main runs, so any that stays shuts the face, and limits the growth by assumption. A lack of deposition by the precursor alone, or a window's upper end, is therefore no sign that it's stable. In the other limit, if its carbon can also become graphite with no barrier, which may be too easy, the precursor alone first goes on depositing at 350 °C in rev-vdW-DF2. At 325 °C in optB88-vdW the cycles don't settle, but swing, and their mean is given. Such swings need the model's uniform layer, and may not be real."}, {"member": "Ru(CH2CHCHCH2)(CO)3", "note": "With shared crowding, 0 K. The precursor's own deposition leaves 0 K of rev-vdW-DF2's window if its carbon can also become graphite with no barrier. At 400 °C rev-vdW-DF2 favours solid C after Ru(CH2CHCHCH2)(CO)3, by 1.02 eV an atom. The model keeps such atoms on top, for another dose to remove, so a real film may be less pure, or that solid. As the precursor lands, a ligand already lets go of much of its hold on the metal, so its binding includes that, and its first barriers aren't those of the whole molecule. Whether a search finds such a form is partly chance, and can make similar precursors' binding differ by over 2 eV. The precursor's carbon has no sink in the model's main runs, so any that stays shuts the face, and limits the growth by assumption. A lack of deposition by the precursor alone, or a window's upper end, is therefore no sign that it's stable. In the other limit, if its carbon can also become graphite with no barrier, which may be too easy, the precursor alone first goes on depositing at 250 °C in rev-vdW-DF2. At 350 °C in rev-vdW-DF2 the cycles don't settle, but swing, and their mean is given. Such swings need the model's uniform layer, and may not be real."}, {"member": "Ru(CH2CHCHCH2)(PhEt)", "note": "With shared crowding, 0 K. The precursor's own deposition leaves 0 K of rev-vdW-DF2's window if its carbon can also become graphite with no barrier. At 375 °C rev-vdW-DF2 favours solid C after Ru(CH2CHCHCH2)(PhEt), by 0.87 eV an atom. The model keeps such atoms on top, for another dose to remove, so a real film may be less pure, or that solid. As the precursor lands, a ligand already lets go of much of its hold on the metal, so its binding includes that, and its first barriers aren't those of the whole molecule. Whether a search finds such a form is partly chance, and can make similar precursors' binding differ by over 2 eV. The precursor's carbon has no sink in the model's main runs, so any that stays shuts the face, and limits the growth by assumption. A lack of deposition by the precursor alone, or a window's upper end, is therefore no sign that it's stable. In the other limit, if its carbon can also become graphite with no barrier, which may be too easy, the precursor alone first goes on depositing at 200 °C in rev-vdW-DF2."}, {"member": "Ru(CH3)Cp(CO)2", "note": "The precursor's carbon has no sink in the model's main runs, so any that stays shuts the face, and limits the growth by assumption. A lack of deposition by the precursor alone, or a window's upper end, is therefore no sign that it's stable. In the other limit, if its carbon can also become graphite with no barrier, which may be too easy, the precursor alone first goes on depositing at 400 °C in rev-vdW-DF2. At 375 to 425 °C in rev-vdW-DF2; 475 °C in r²SCAN+rVV10; 375 °C in optB88-vdW the cycles don't settle, but swing, and their mean is given. Such swings need the model's uniform layer, and may not be real.", "rev-vdW-DF2": 0.0, "r²SCAN+rVV10": 0.0}, {"member": "Ru(CO)5", "note": "The precursor's carbon has no sink in the model's main runs, so any that stays shuts the face, and limits the growth by assumption. A lack of deposition by the precursor alone, or a window's upper end, is therefore no sign that it's stable. In the other limit, if its carbon can also become graphite with no barrier, which may be too easy, the precursor alone first goes on depositing at 75 °C in rev-vdW-DF2.", "rev-vdW-DF2": 0.0, "r²SCAN+rVV10": 0.0, "optB88-vdW": 0.0}, {"member": "Ru(EtCp)(dmpd)", "note": "The precursor's carbon has no sink in the model's main runs, so any that stays shuts the face, and limits the growth by assumption. A lack of deposition by the precursor alone, or a window's upper end, is therefore no sign that it's stable. In the other limit, if its carbon can also become graphite with no barrier, which may be too easy, the precursor alone first goes on depositing at 250 °C in rev-vdW-DF2.", "rev-vdW-DF2": 0.0, "r²SCAN+rVV10": 0.0}, {"member": "Ru(EtCp)2", "note": "With shared crowding, 0 K. The precursor's own deposition leaves 0 K of rev-vdW-DF2's window if its carbon can also become graphite with no barrier. At 375 °C rev-vdW-DF2 favours solid C after Ru(EtCp)2, by 0.56 eV an atom. The model keeps such atoms on top, for another dose to remove, so a real film may be less pure, or that solid. The precursor's carbon has no sink in the model's main runs, so any that stays shuts the face, and limits the growth by assumption. A lack of deposition by the precursor alone, or a window's upper end, is therefore no sign that it's stable. In the other limit, if its carbon can also become graphite with no barrier, which may be too easy, the precursor alone first goes on depositing at 250 °C in rev-vdW-DF2."}, {"member": "Ru(Me-amd)2(CO)2", "note": "With shared crowding, 25 K. The precursor's own deposition leaves 25 K of rev-vdW-DF2's window if its carbon can also become graphite with no barrier. At 300 °C rev-vdW-DF2 favours solid C after Ru(Me-amd)2(CO)2, by 0.99 eV an atom. The model keeps such atoms on top, for another dose to remove, so a real film may be less pure, or that solid. As the precursor lands, a ligand already lets go of much of its hold on the metal, so its binding includes that, and its first barriers aren't those of the whole molecule. Whether a search finds such a form is partly chance, and can make similar precursors' binding differ by over 2 eV. The precursor's carbon has no sink in the model's main runs, so any that stays shuts the face, and limits the growth by assumption. A lack of deposition by the precursor alone, or a window's upper end, is therefore no sign that it's stable. In the other limit, if its carbon can also become graphite with no barrier, which may be too easy, the precursor alone first goes on depositing at 175 °C in rev-vdW-DF2.", "rev-vdW-DF2": 225.0, "r²SCAN+rVV10": 200.0, "optB88-vdW": 225.0}, {"member": "Ru(MeCp)2", "note": "With shared crowding, 0 K. The precursor's own deposition leaves 0 K of rev-vdW-DF2's window if its carbon can also become graphite with no barrier. At 400 °C rev-vdW-DF2 favours solid C after Ru(MeCp)2, by 0.77 eV an atom. The model keeps such atoms on top, for another dose to remove, so a real film may be less pure, or that solid. The precursor's carbon has no sink in the model's main runs, so any that stays shuts the face, and limits the growth by assumption. A lack of deposition by the precursor alone, or a window's upper end, is therefore no sign that it's stable. In the other limit, if its carbon can also become graphite with no barrier, which may be too easy, the precursor alone first goes on depositing at 375 °C in rev-vdW-DF2.", "r²SCAN+rVV10": 0.0}, {"member": "Ru(PF3)5", "rev-vdW-DF2": 0.0, "r²SCAN+rVV10": 0.0, "optB88-vdW": 0.0}, {"member": "Ru(PhEt)(chd)", "note": "With shared crowding, 0 K. The precursor's own deposition leaves 0 K of rev-vdW-DF2's window if its carbon can also become graphite with no barrier. At 400 °C rev-vdW-DF2 favours solid C after Ru(PhEt)(chd), by 0.76 eV an atom. The model keeps such atoms on top, for another dose to remove, so a real film may be less pure, or that solid. The precursor's carbon has no sink in the model's main runs, so any that stays shuts the face, and limits the growth by assumption. A lack of deposition by the precursor alone, or a window's upper end, is therefore no sign that it's stable. In the other limit, if its carbon can also become graphite with no barrier, which may be too easy, the precursor alone first goes on depositing at 225 °C in rev-vdW-DF2. At 375 °C in rev-vdW-DF2; 350 °C in optB88-vdW the cycles don't settle, but swing, and their mean is given. Such swings need the model's uniform layer, and may not be real.", "r²SCAN+rVV10": 0.0}, {"member": "Ru(acac)2(CO)2", "note": "With shared crowding, 0 K. The precursor's own deposition leaves 0 K of rev-vdW-DF2's window if its carbon can also become graphite with no barrier. At 350 °C rev-vdW-DF2 favours solid C after Ru(acac)2(CO)2, by 0.90 eV an atom. The model keeps such atoms on top, for another dose to remove, so a real film may be less pure, or that solid. The precursor's carbon has no sink in the model's main runs, so any that stays shuts the face, and limits the growth by assumption. A lack of deposition by the precursor alone, or a window's upper end, is therefore no sign that it's stable. In the other limit, if its carbon can also become graphite with no barrier, which may be too easy, the precursor alone first goes on depositing at 175 °C in rev-vdW-DF2."}, {"member": "Ru(acac)3", "note": "With shared crowding, 0 K. The precursor's own deposition leaves 0 K of rev-vdW-DF2's window if its carbon can also become graphite with no barrier. At 350 °C rev-vdW-DF2 favours solid C after Ru(acac)3, by 0.81 eV an atom. The model keeps such atoms on top, for another dose to remove, so a real film may be less pure, or that solid. The precursor's carbon has no sink in the model's main runs, so any that stays shuts the face, and limits the growth by assumption. A lack of deposition by the precursor alone, or a window's upper end, is therefore no sign that it's stable. In the other limit, if its carbon can also become graphite with no barrier, which may be too easy, the precursor alone first goes on depositing at 175 °C in rev-vdW-DF2."}, {"member": "Ru(chd)(CO)3", "note": "The precursor's carbon has no sink in the model's main runs, so any that stays shuts the face, and limits the growth by assumption. A lack of deposition by the precursor alone, or a window's upper end, is therefore no sign that it's stable.", "rev-vdW-DF2": 0.0, "r²SCAN+rVV10": 0.0, "optB88-vdW": 0.0}, {"member": "Ru(cod)(CO)3", "note": "With shared crowding, 0 K. The precursor's own deposition leaves 0 K of rev-vdW-DF2's window if its carbon can also become graphite with no barrier. At 400 °C rev-vdW-DF2 favours solid C after Ru(cod)(CO)3, by 1.04 eV an atom. The model keeps such atoms on top, for another dose to remove, so a real film may be less pure, or that solid. The precursor's carbon has no sink in the model's main runs, so any that stays shuts the face, and limits the growth by assumption. A lack of deposition by the precursor alone, or a window's upper end, is therefore no sign that it's stable. In the other limit, if its carbon can also become graphite with no barrier, which may be too easy, the precursor alone first goes on depositing at 325 °C in rev-vdW-DF2. At 375 °C in rev-vdW-DF2; 400 to 425 °C in r²SCAN+rVV10; 350 to 400 °C in optB88-vdW; 400 °C in RPBE the cycles don't settle, but swing, and their mean is given. Such swings need the model's uniform layer, and may not be real.", "r²SCAN+rVV10": 0.0}, {"member": "Ru(cymene)(chd)", "note": "With shared crowding, 0 K. The precursor's own deposition leaves 0 K of rev-vdW-DF2's window if its carbon can also become graphite with no barrier. At 400 °C rev-vdW-DF2 favours solid C after Ru(cymene)(chd), by 0.81 eV an atom. The model keeps such atoms on top, for another dose to remove, so a real film may be less pure, or that solid. The precursor's carbon has no sink in the model's main runs, so any that stays shuts the face, and limits the growth by assumption. A lack of deposition by the precursor alone, or a window's upper end, is therefore no sign that it's stable. In the other limit, if its carbon can also become graphite with no barrier, which may be too easy, the precursor alone first goes on depositing at 250 °C in rev-vdW-DF2. At 400 °C in r²SCAN+rVV10; 325 °C in optB88-vdW the cycles don't settle, but swing, and their mean is given. Such swings need the model's uniform layer, and may not be real.", "r²SCAN+rVV10": 0.0}, {"member": "Ru(cymene)(tmm)", "note": "With shared crowding, 0 K. The precursor's own deposition leaves 0 K of rev-vdW-DF2's window if its carbon can also become graphite with no barrier. At 375 °C rev-vdW-DF2 favours solid C after Ru(cymene)(tmm), by 0.78 eV an atom. The model keeps such atoms on top, for another dose to remove, so a real film may be less pure, or that solid. The precursor's carbon has no sink in the model's main runs, so any that stays shuts the face, and limits the growth by assumption. A lack of deposition by the precursor alone, or a window's upper end, is therefore no sign that it's stable. In the other limit, if its carbon can also become graphite with no barrier, which may be too easy, the precursor alone first goes on depositing at 250 °C in rev-vdW-DF2."}, {"member": "Ru(dmbd)(CO)3", "note": "With shared crowding, 25 K. The precursor's own deposition leaves 0 K of rev-vdW-DF2's window if its carbon can also become graphite with no barrier. At 375 °C rev-vdW-DF2 favours solid C after Ru(dmbd)(CO)3, by 1.12 eV an atom. The model keeps such atoms on top, for another dose to remove, so a real film may be less pure, or that solid. The precursor's carbon has no sink in the model's main runs, so any that stays shuts the face, and limits the growth by assumption. A lack of deposition by the precursor alone, or a window's upper end, is therefore no sign that it's stable. In the other limit, if its carbon can also become graphite with no barrier, which may be too easy, the precursor alone first goes on depositing at 275 °C in rev-vdW-DF2. At 275 °C in RPBE the cycles don't settle, but swing, and their mean is given. Such swings need the model's uniform layer, and may not be real."}, {"member": "Ru(dmpd)2", "note": "With shared crowding, 25 K. The precursor's own deposition leaves 0 K of rev-vdW-DF2's window if its carbon can also become graphite with no barrier. At 375 °C rev-vdW-DF2 favours solid C after Ru(dmpd)2, by 1.04 eV an atom. The model keeps such atoms on top, for another dose to remove, so a real film may be less pure, or that solid. The precursor's carbon has no sink in the model's main runs, so any that stays shuts the face, and limits the growth by assumption. A lack of deposition by the precursor alone, or a window's upper end, is therefore no sign that it's stable. In the other limit, if its carbon can also become graphite with no barrier, which may be too easy, the precursor alone first goes on depositing at 200 °C in rev-vdW-DF2."}, {"member": "Ru(hfac)2(CO)2", "note": "With shared crowding, 0 K. At 350 °C rev-vdW-DF2 favours solid C after Ru(hfac)2(CO)2, by 0.33 eV an atom. The model keeps such atoms on top, for another dose to remove, so a real film may be less pure, or that solid. The precursor's carbon has no sink in the model's main runs, so any that stays shuts the face, and limits the growth by assumption. A lack of deposition by the precursor alone, or a window's upper end, is therefore no sign that it's stable. In the other limit, if its carbon can also become graphite with no barrier, which may be too easy, the precursor alone still stops up to 650 °C in rev-vdW-DF2. Other residues, or fragments that don't reach bare C, can still shut the face, so that is no sign of stability either."}, {"member": "Ru(tmm)(CO)3", "note": "With shared crowding, 0 K. The precursor's own deposition leaves 0 K of rev-vdW-DF2's window if its carbon can also become graphite with no barrier. At 350 °C rev-vdW-DF2 favours solid C after Ru(tmm)(CO)3, by 1.15 eV an atom. The model keeps such atoms on top, for another dose to remove, so a real film may be less pure, or that solid. The precursor's carbon has no sink in the model's main runs, so any that stays shuts the face, and limits the growth by assumption. A lack of deposition by the precursor alone, or a window's upper end, is therefore no sign that it's stable. In the other limit, if its carbon can also become graphite with no barrier, which may be too easy, the precursor alone first goes on depositing at 300 °C in rev-vdW-DF2."}, {"member": "Ru3(CO)12", "note": "The precursor's carbon has no sink in the model's main runs, so any that stays shuts the face, and limits the growth by assumption. A lack of deposition by the precursor alone, or a window's upper end, is therefore no sign that it's stable.", "rev-vdW-DF2": 0.0, "r²SCAN+rVV10": 0.0, "optB88-vdW": 0.0}, {"member": "RuCl4", "note": "Its outcome depends on steps whose tops weren't found. RuCl3 (which is assumed to be as volatile as RuI3) leaves as fast as its vapour pressure in the model allows at 400 to 575 °C in rev-vdW-DF2; 350 to 600 °C in r²SCAN+rVV10; 425 to 625 °C in optB88-vdW. That rate is an upper bound, and the pressure can be several powers of ten off, so any etching, onset or end of growth there is unsure. Each functional takes free RuCl4 at its own lowest spin, with 0 unpaired electrons in rev-vdW-DF2, but 4 in r²SCAN+rVV10. On the face they all began from rev-vdW-DF2's spin, so one that favours another may bind it too weakly, by up to several tenths of an eV.", "rev-vdW-DF2": 0.0, "r²SCAN+rVV10": 0.0, "optB88-vdW": 0.0}, {"member": "RuCp2", "note": "The precursor's carbon has no sink in the model's main runs, so any that stays shuts the face, and limits the growth by assumption. A lack of deposition by the precursor alone, or a window's upper end, is therefore no sign that it's stable. In the other limit, if its carbon can also become graphite with no barrier, which may be too easy, the precursor alone first goes on depositing at 375 °C in rev-vdW-DF2. At 375 to 400 and 450 °C in rev-vdW-DF2; 500 °C in r²SCAN+rVV10; 350 to 400 °C in optB88-vdW the cycles don't settle, but swing, and their mean is given. Such swings need the model's uniform layer, and may not be real.", "rev-vdW-DF2": 0.0, "r²SCAN+rVV10": 0.0}, {"member": "RuF5", "note": "With shared crowding, 0 K. That rate is an upper bound, and the pressure can be several powers of ten off, so any etching, onset or end of growth there is unsure. Such swings need the model's uniform layer, and may not be real."}, {"member": "RuH2(PF3)4", "rev-vdW-DF2": 0.0, "r²SCAN+rVV10": 0.0, "optB88-vdW": 0.0}, {"member": "RuO4", "note": "At 275 °C rev-vdW-DF2 favours solid RuO2 after RuO4, by 0.18 eV an atom. The model keeps such atoms on top, for another dose to remove, so a real film may be less pure, or that solid. RuO3 leaves as fast as its vapour pressure in the model allows at 425 to 650 °C in rev-vdW-DF2; 625 to 650 °C in r²SCAN+rVV10; 450 to 650 °C in optB88-vdW. That rate is an upper bound, and the pressure can be several powers of ten off, so any etching, onset or end of growth there is unsure. Up to 400 °C the film is etched as RuO3 in only some functionals (375 to 400 °C in RPBE), so that may be their error. At 375 °C that gas's vapour pressure is about 1e-7 Pa in rev-vdW-DF2, 1e-12 Pa in r²SCAN+rVV10, 1e-7 Pa in optB88-vdW and 1e4 Pa in RPBE.", "rev-vdW-DF2": 275.0, "r²SCAN+rVV10": 225.0, "optB88-vdW": 225.0}, {"member": "RuOF4", "note": "With shared crowding, 0 K. At 375 °C rev-vdW-DF2 favours solid RuO2 after RuOF4, by 0.37 eV an atom. The model keeps such atoms on top, for another dose to remove, so a real film may be less pure, or that solid. That rate is an upper bound, and the pressure can be several powers of ten off, so any etching, onset or end of growth there is unsure. At 200 °C in r²SCAN+rVV10 the cycles don't settle, but swing, and their mean is given. Such swings need the model's uniform layer, and may not be real. Up to 400 °C the film is etched as RuOF3 (which is assumed to be as volatile as MoOF3) in only some functionals (350 to 400 °C in RPBE), so that may be their error."}, {"member": "[RuCl2(CO)3]2", "note": "With shared crowding, 0 K. Its outcome depends on steps whose tops weren't found. The precursor's carbon has no sink in the model's main runs, so any that stays shuts the face, and limits the growth by assumption. A lack of deposition by the precursor alone, or a window's upper end, is therefore no sign that it's stable. In the other limit, if its carbon can also become graphite with no barrier, which may be too easy, the precursor alone first goes on depositing at 300 °C in rev-vdW-DF2. RuCl3 (which is assumed to be as volatile as RuI3) leaves as fast as its vapour pressure in the model allows at 425 to 475 °C in rev-vdW-DF2; 375 to 550 °C in r²SCAN+rVV10; 425 to 525 °C in optB88-vdW. That rate is an upper bound, and the pressure can be several powers of ten off, so any etching, onset or end of growth there is unsure."}]}]}